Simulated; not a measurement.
{"series": "Thermal ALD on Mo(110) with HCOOH", "what_changes": "the metal's precursor", "about": "These values are gathered from the members' own records, and the series may have further members that aren't given here. A pair of members is compared in the methods that have both. The methods disagree on it if two put it in opposite orders, each by more than any stated margin, and it's otherwise too close to tell if one is within that margin. Signs are counted likewise. A percentage is null where the mean size is within the margin. Agreement between methods doesn't show that they're right.", "quantities": [{"quantity": "the lowest temperature at which the film grows, limited or not, in K", "methods_and_checks": ["Our own mean-field simulations of thermal ALD on one face of the film, every 25 °C from 50 to 650 °C, with rate constants from plane-wave DFT: rev-vdW-DF2's structures and vibrations, and each functional's single points. Doses are 10 Pa of the precursor for 2 s and 100 Pa of each co-reactant for 10 s. optB88-vdW is close kin to rev-vdW-DF2, and RPBE has no dispersion, which can give a molecule a false barrier to landing. The model has only the film's own surface and buries free carbon only where a quantity says so, so it can miss the decomposition that ends a real window. It assumes that by-products never return, so that an uphill cycle can run, that a dose of Si or B limits itself, and that just one layer of a compound film can react in a cycle, and mixes freely. It also assumes that H and a co-reactant's own species don't crowd the precursor's, though in DFT's layers they do. Many windows rest on that, so a note gives rev-vdW-DF2's value with shared crowding where it differs. Each cycle has its own list of steps, whose choice can change a carbon-bearing precursor's growth hundreds of times, and decide whether there is any. A full layer can jam, since a step's products need their whole size in it, which can give a false lack of growth. Growth can be very sensitive to those sizes: making one residue 7% smaller cut one cycle's a hundredfold, and giving fragments that differ only in H their own sizes, in place of one, moved some onsets by over 200 K, in several functionals alike. Growth counts as the film's where it's near its composition, the precursor doesn't go on depositing with its residues, and no one foreign solid stays favoured, with over one atom a nm² of its foreign elements on the face, through all the doses (in unlimited growth, the precursor's) of the last cycle, or of most of the last ones where they swing. One usually is after some dose, so a real film may be impure. Growth doesn't count as self-limited where a longer dose of the precursor, or of a co-reactant with Al or Zn, was found to raise the deposit steeply, to several layers. All four functionals put every checked deposition from a halide, a carbonyl or RuO4 too far uphill, by about half of its enthalpy's mean size, so a lack of growth, or etching, may be false even where they agree. This model missed our pass mark against published processes (70% of each outcome right, and temperatures within 50 K, better than guessing their median and 75% in order). So did an earlier version, whose cases guided its changes. It ran at its own doses, on flat faces, and is fitted to no case, but wasn't built blind to any. Growth counted, self-limited or not, at any temperature that the paper tried, unless one foreign solid stayed favoured. The figures are rev-vdW-DF2's. Its new cases are too few for a pass. Of 6 processes that grew the metal, it grew it in 3, but all of those are just old cases with one more dose. In 6 that grew an oxide or a nitride, it grew no metal, but nothing else either. For 7 precursors, its temperatures of decomposition were a mean 219 K from the published ones (42% of the absolute temperature; +162 K with its sign), or 120 K (23%; +40 K) if their carbon can become graphite, against 85 K for guessing their median. Many of the published ones are only upper bounds, and one is disputed. On the old cases, which are no test of the changes, it grew the metal in 19 of the 24 that did (RPBE in 4, and rev-vdW-DF2 in 2 if every adsorbate crowds every other), and wrongly in 3 of the 11 that didn't. It was off by 78 K (16%; +58 K) in 18 lowest reported temperatures of growth, against 47 K for guessing, and by 267 K (50%; +255 K) in 8 of decomposition, or 126 K (24%; +37 K) with graphite, against 86 K. Temperatures outside 50 to 650 °C count as those ends, and without graphite 9 of the 15 precursors didn't decompose below 650 °C. Most of the processes that grew the metal burn the ligands of Ru, Rh or Ir, and none confirms the model's growth from a chloride, or of a silicide or an aluminide. The model also missed our pass mark on published processes for Co, Cu, Ni, Pt, W and four nitrides, with no silicide or aluminide among them. They were listed beforehand, but the model was then changed after runs on closely related cycles, and a few weren't calculated. In rev-vdW-DF2 it grew the metal in 13 of 15 that did (7 if every adsorbate crowds every other, and 4 in RPBE), though two of those were only a Cu precursor's own decomposition. The count stayed at 13 until more of nitrogen's steps were added, which made it 14, but that came after these results had been seen, so the gain is no test. It grew the metal in just 2 of 12 more that had been set aside as poorer tests. It grew a conducting nitride in 2 of 10 that did, and only from 450 °C. Of 28 that gave an oxide, another nitride or nothing, it wrongly grew the conductor in 11 (4 with that crowding), and nothing in 14. With O₂ or O₃ as the only co-reactant, all 12 processes of Co, Cu, Ni and W really gave oxides, but it gave the metal in 7. It was off by a mean 122 K (23% of the absolute temperature; +89 K with its sign) in 11 lowest reported temperatures of growth, most of all on the nitrides, against 79 K for guessing their median. In 11 temperatures of decomposition, many only bounds and none on Cu or Ni, it was off by 264 K (51%; +264 K), or 135 K (26%; +84 K) with graphite, against 66 K. Those figures count as 650 °C the 2 that didn't grow below that, and the 7 that didn't decompose (1 with graphite)."], "members": [{"member": "Mo((CH3)3CN)2(N(CH3)2)2", "note": "None up to 923 K in RPBE. With shared crowding, none. At 550 °C rev-vdW-DF2 favours solid MoC after Mo((CH3)3CN)2(N(CH3)2)2, by 0.26 eV an atom; and MoO2 after HCOOH, by 0.64 eV an atom. The model keeps such atoms on top, for another dose to remove, so a real film may be less pure, or that solid. The precursor's carbon has no sink in the model's main runs, so any that stays shuts the face, and limits the growth by assumption. A lack of deposition by the precursor alone, or a window's upper end, is therefore no sign that it's stable. In the other limit, if its carbon can also become graphite with no barrier, which may be too easy, the precursor alone first goes on depositing at 550 °C in rev-vdW-DF2. Only bare C atoms and chains become graphite, so any other fragments can jam the face, and delay that by over 100 K. Near or below the simulated amounts of O*, DFT's layers rebuild the face or react, so their saturation is unsure, and a real face may go on reacting.", "r²SCAN+rVV10": 898.0, "optB88-vdW": 848.0}, {"member": "Mo((CH3)3CN)2Cl2", "note": "None up to 923 K in rev-vdW-DF2, r²SCAN+rVV10, optB88-vdW and RPBE. The precursor's carbon has no sink in the model's main runs, so any that stays shuts the face, and limits the growth by assumption. A lack of deposition by the precursor alone, or a window's upper end, is therefore no sign that it's stable. In the other limit, if its carbon can also become graphite with no barrier, which may be too easy, the precursor alone first goes on depositing at 625 °C in rev-vdW-DF2. Only bare C atoms and chains become graphite, so any other fragments can jam the face, and delay that by over 100 K. Near or below the simulated amounts of O*, DFT's layers rebuild the face or react, so their saturation is unsure, and a real face may go on reacting."}, {"member": "Mo(C6H6)(CO)3", "note": "None up to 923 K in r²SCAN+rVV10, optB88-vdW and RPBE. With shared crowding, none. How much of it would form wasn't calculated. At 350 °C rev-vdW-DF2 favours solid C after Mo(C6H6)(CO)3, by 0.48 eV an atom; and MoO2 after HCOOH, by 0.63 eV an atom. The model keeps such atoms on top, for another dose to remove, so a real film may be less pure, or that solid. The precursor's carbon has no sink in the model's main runs, so any that stays shuts the face, and limits the growth by assumption. A lack of deposition by the precursor alone, or a window's upper end, is therefore no sign that it's stable. In the other limit, if its carbon can also become graphite with no barrier, which may be too easy, the precursor alone first goes on depositing at 225 °C in rev-vdW-DF2. Only bare C atoms and chains become graphite, so any other fragments can jam the face, and delay that by over 100 K. Growth counts as self-limited at 425 to 500 °C in rev-vdW-DF2; 175, 225 to 275 and 650 °C in RPBE, though it's unlimited at a lower temperature. Only thresholds tell the two apart, so it may still rise in step with the dose. Growth counts as self-limited at 450 to 525 °C in r²SCAN+rVV10, but may not be saturated, since at up to 100 K less the deposit rises steeply with a longer dose. At 200 °C in rev-vdW-DF2; 225 °C in r²SCAN+rVV10; 175 °C in optB88-vdW the cycles don't settle, but swing, and their mean is given. Such swings need the model's uniform layer, and may not be real. Near or below the simulated amounts of O*, DFT's layers rebuild the face or react, so their saturation is unsure, and a real face may go on reacting."}, {"member": "Mo(C6H6)2", "note": "None up to 923 K in rev-vdW-DF2, r²SCAN+rVV10, optB88-vdW and RPBE. How much of it would form wasn't calculated. The precursor's carbon has no sink in the model's main runs, so any that stays shuts the face, and limits the growth by assumption. A lack of deposition by the precursor alone, or a window's upper end, is therefore no sign that it's stable. In the other limit, if its carbon can also become graphite with no barrier, which may be too easy, the precursor alone first goes on depositing at 150 °C in rev-vdW-DF2. Only bare C atoms and chains become graphite, so any other fragments can jam the face, and delay that by over 100 K. Growth counts as self-limited at 175 to 225 and 425 to 650 °C in rev-vdW-DF2; 475 to 650 °C in r²SCAN+rVV10; 125 to 650 °C in RPBE, though it's unlimited at a lower temperature. Only thresholds tell the two apart, so it may still rise in step with the dose. Near or below the simulated amounts of O*, DFT's layers rebuild the face or react, so their saturation is unsure, and a real face may go on reacting."}, {"member": "Mo(CH2CHCH2)4", "note": "With shared crowding, none. How much of it would form wasn't calculated. At 400 °C rev-vdW-DF2 favours solid C after Mo(CH2CHCH2)4, by 0.47 eV an atom; and MoO2 after HCOOH, by 0.63 eV an atom. The model keeps such atoms on top, for another dose to remove, so a real film may be less pure, or that solid. As the precursor lands, a ligand already lets go of much of its hold on the metal, so its binding includes that, and its first barriers aren't those of the whole molecule. Whether a search finds such a form is partly chance, and can make similar precursors' binding differ by over 2 eV. The precursor's carbon has no sink in the model's main runs, so any that stays shuts the face, and limits the growth by assumption. A lack of deposition by the precursor alone, or a window's upper end, is therefore no sign that it's stable. In the other limit, if its carbon can also become graphite with no barrier, which may be too easy, the precursor alone first goes on depositing at 225 °C in rev-vdW-DF2. Only bare C atoms and chains become graphite, so any other fragments can jam the face, and delay that by over 100 K. At 375 °C in rev-vdW-DF2; 400 °C in optB88-vdW, where no growth is given, Mo starts to deposit within 200 more cycles, though perhaps not as the pure film. A functional was run so long at one temperature at most, so growth may start late at others too. Near or below the simulated amounts of O*, DFT's layers rebuild the face or react, so their saturation is unsure, and a real face may go on reacting.", "r²SCAN+rVV10": 673.0, "optB88-vdW": 748.0, "RPBE": 648.0}, {"member": "Mo(CH2CHCH2)Cp(CO)2", "note": "With shared crowding, none. How much of it would form wasn't calculated. At 475 °C rev-vdW-DF2 favours solid C after Mo(CH2CHCH2)Cp(CO)2, by 0.65 eV an atom; and MoO2 after HCOOH, by 0.63 eV an atom. The model keeps such atoms on top, for another dose to remove, so a real film may be less pure, or that solid. As the precursor lands, a ligand already lets go of much of its hold on the metal, so its binding includes that, and its first barriers aren't those of the whole molecule. Whether a search finds such a form is partly chance, and can make similar precursors' binding differ by over 2 eV. The precursor's carbon has no sink in the model's main runs, so any that stays shuts the face, and limits the growth by assumption. A lack of deposition by the precursor alone, or a window's upper end, is therefore no sign that it's stable. In the other limit, if its carbon can also become graphite with no barrier, which may be too easy, the precursor alone first goes on depositing at 525 °C in rev-vdW-DF2. Only bare C atoms and chains become graphite, so any other fragments can jam the face, and delay that by over 100 K. At 375 °C in r²SCAN+rVV10, where no growth is given, Mo starts to deposit within 200 more cycles, though perhaps not as the pure film. A functional was run so long at one temperature at most, so growth may start late at others too. Near or below the simulated amounts of O*, DFT's layers rebuild the face or react, so their saturation is unsure, and a real face may go on reacting.", "r²SCAN+rVV10": 698.0, "optB88-vdW": 798.0, "RPBE": 648.0}, {"member": "Mo(CH2CHCHCH2)3", "note": "With shared crowding, none. How much of it would form wasn't calculated. At 400 °C rev-vdW-DF2 favours solid C after Mo(CH2CHCHCH2)3, by 0.57 eV an atom; and MoO2 after HCOOH, by 0.63 eV an atom. The model keeps such atoms on top, for another dose to remove, so a real film may be less pure, or that solid. As the precursor lands, a ligand already lets go of much of its hold on the metal, so its binding includes that, and its first barriers aren't those of the whole molecule. Whether a search finds such a form is partly chance, and can make similar precursors' binding differ by over 2 eV. The precursor's carbon has no sink in the model's main runs, so any that stays shuts the face, and limits the growth by assumption. A lack of deposition by the precursor alone, or a window's upper end, is therefore no sign that it's stable. In the other limit, if its carbon can also become graphite with no barrier, which may be too easy, the precursor alone first goes on depositing at 125 °C in rev-vdW-DF2. Only bare C atoms and chains become graphite, so any other fragments can jam the face, and delay that by over 100 K. At 375 °C in rev-vdW-DF2; 325 °C in r²SCAN+rVV10; 400 °C in optB88-vdW, where no growth is given, Mo starts to deposit within 200 more cycles, though perhaps not as the pure film. A functional was run so long at one temperature at most, so growth may start late at others too. Near or below the simulated amounts of O*, DFT's layers rebuild the face or react, so their saturation is unsure, and a real face may go on reacting.", "r²SCAN+rVV10": 673.0, "optB88-vdW": 773.0, "RPBE": 673.0}, {"member": "Mo(CO)6", "note": "None up to 923 K in rev-vdW-DF2, r²SCAN+rVV10, optB88-vdW and RPBE. How much of it would form wasn't calculated. The precursor's carbon has no sink in the model's main runs, so any that stays shuts the face, and limits the growth by assumption. A lack of deposition by the precursor alone, or a window's upper end, is therefore no sign that it's stable. In the other limit, if its carbon can also become graphite with no barrier, which may be too easy, the precursor alone first goes on depositing at 125 °C in rev-vdW-DF2. Only bare C atoms and chains become graphite, so any other fragments can jam the face, and delay that by over 100 K. Near or below the simulated amounts of O*, DFT's layers rebuild the face or react, so their saturation is unsure, and a real face may go on reacting."}, {"member": "Mo(N(CH3)2)4", "note": "None up to 923 K in RPBE. With shared crowding, none. How much of it would form wasn't calculated. At 525 °C rev-vdW-DF2 favours solid MoC after Mo(N(CH3)2)4, by 0.30 eV an atom; and MoO2 after HCOOH, by 0.64 eV an atom. The model keeps such atoms on top, for another dose to remove, so a real film may be less pure, or that solid. The precursor's carbon has no sink in the model's main runs, so any that stays shuts the face, and limits the growth by assumption. A lack of deposition by the precursor alone, or a window's upper end, is therefore no sign that it's stable. In the other limit, if its carbon can also become graphite with no barrier, which may be too easy, the precursor alone first goes on depositing at 525 °C in rev-vdW-DF2. Only bare C atoms and chains become graphite, so any other fragments can jam the face, and delay that by over 100 K. Near or below the simulated amounts of O*, DFT's layers rebuild the face or react, so their saturation is unsure, and a real face may go on reacting.", "r²SCAN+rVV10": 848.0, "optB88-vdW": 798.0}, {"member": "Mo(PF3)6", "note": "None up to 923 K in rev-vdW-DF2, r²SCAN+rVV10, optB88-vdW and RPBE. Near or below the simulated amounts of O*, DFT's layers rebuild the face or react, so their saturation is unsure, and a real face may go on reacting."}, {"member": "Mo(PhEt)2", "note": "None up to 923 K in RPBE. With shared crowding, none. The cycles already deposit from 548 K in r²SCAN+rVV10 (solid MoC), and only the favouring of that solid keeps this from counting. How much of it would form wasn't calculated. At 400 °C rev-vdW-DF2 favours solid C after Mo(PhEt)2, by 0.50 eV an atom; and MoO2 after HCOOH, by 0.63 eV an atom. The model keeps such atoms on top, for another dose to remove, so a real film may be less pure, or that solid. The precursor's carbon has no sink in the model's main runs, so any that stays shuts the face, and limits the growth by assumption. A lack of deposition by the precursor alone, or a window's upper end, is therefore no sign that it's stable. In the other limit, if its carbon can also become graphite with no barrier, which may be too easy, the precursor alone first goes on depositing at 200 °C in rev-vdW-DF2. Only bare C atoms and chains become graphite, so any other fragments can jam the face, and delay that by over 100 K. At 375 °C in rev-vdW-DF2; 400 °C in optB88-vdW, where no growth is given, Mo starts to deposit within 200 more cycles, though perhaps not as the pure film. A functional was run so long at one temperature at most, so growth may start late at others too. Near or below the simulated amounts of O*, DFT's layers rebuild the face or react, so their saturation is unsure, and a real face may go on reacting.", "r²SCAN+rVV10": 673.0, "optB88-vdW": 723.0}, {"member": "Mo(PhMe)2", "note": "None up to 923 K in RPBE. With shared crowding, none. The cycles already deposit from 648 K in r²SCAN+rVV10 (solid MoO2), and only the favouring of that solid keeps this from counting. How much of it would form wasn't calculated. At 400 °C rev-vdW-DF2 favours solid C after Mo(PhMe)2, by 0.43 eV an atom; and MoO2 after HCOOH, by 0.63 eV an atom. The model keeps such atoms on top, for another dose to remove, so a real film may be less pure, or that solid. The precursor's carbon has no sink in the model's main runs, so any that stays shuts the face, and limits the growth by assumption. A lack of deposition by the precursor alone, or a window's upper end, is therefore no sign that it's stable. In the other limit, if its carbon can also become graphite with no barrier, which may be too easy, the precursor alone first goes on depositing at 100 °C in rev-vdW-DF2. Only bare C atoms and chains become graphite, so any other fragments can jam the face, and delay that by over 100 K. At 375 °C in rev-vdW-DF2; 350 °C in r²SCAN+rVV10; 400 °C in optB88-vdW, where no growth is given, Mo starts to deposit within 200 more cycles, though perhaps not as the pure film. A functional was run so long at one temperature at most, so growth may start late at others too. Near or below the simulated amounts of O*, DFT's layers rebuild the face or react, so their saturation is unsure, and a real face may go on reacting.", "r²SCAN+rVV10": 673.0, "optB88-vdW": 698.0}, {"member": "Mo(acac)3", "note": "With shared crowding, none. How much of it would form wasn't calculated. At 400 °C rev-vdW-DF2 favours solid MoC after Mo(acac)3, by 0.38 eV an atom; and MoO2 after HCOOH, by 0.63 eV an atom. The model keeps such atoms on top, for another dose to remove, so a real film may be less pure, or that solid. As the precursor lands, a ligand already lets go of much of its hold on the metal, so its binding includes that, and its first barriers aren't those of the whole molecule. Whether a search finds such a form is partly chance, and can make similar precursors' binding differ by over 2 eV. The precursor's carbon has no sink in the model's main runs, so any that stays shuts the face, and limits the growth by assumption. A lack of deposition by the precursor alone, or a window's upper end, is therefore no sign that it's stable. In the other limit, if its carbon can also become graphite with no barrier, which may be too easy, the precursor alone first goes on depositing at 625 °C in rev-vdW-DF2. Only bare C atoms and chains become graphite, so any other fragments can jam the face, and delay that by over 100 K. Near or below the simulated amounts of O*, DFT's layers rebuild the face or react, so their saturation is unsure, and a real face may go on reacting.", "r²SCAN+rVV10": 723.0, "optB88-vdW": 673.0}, {"member": "MoBr4", "note": "None up to 923 K in RPBE. How much of it would form wasn't calculated. Up to 400 °C the film is etched as MoOBr3 in only some functionals (300 °C in RPBE), so that may be their error. Up to 400 °C the film is etched as MoO2Br2 in only some functionals (325 to 400 °C in RPBE), so that may be their error.", "r²SCAN+rVV10": 848.0, "optB88-vdW": 773.0}, {"member": "MoCl4", "note": "None up to 923 K in rev-vdW-DF2, r²SCAN+rVV10, optB88-vdW and RPBE. At 325 to 375 °C in RPBE the cycles don't settle, but swing, and their mean is given. Such swings need the model's uniform layer, and may not be real. Up to 400 °C the film is etched as MoO2Cl2 in only some functionals (350 to 400 °C in RPBE), so that may be their error."}, {"member": "MoCl5", "note": "None up to 923 K in rev-vdW-DF2, r²SCAN+rVV10, optB88-vdW and RPBE. MoCl4 leaves as fast as its vapour pressure in the model allows at 50 °C in optB88-vdW. That rate is an upper bound, and the pressure can be several powers of ten off, so any etching, onset or end of growth there is unsure. Up to 400 °C the film is etched as MoCl4 in only some functionals (375 °C in RPBE), so that may be their error. Up to 400 °C the film is etched as MoO2Cl2 in only some functionals (400 °C in RPBE), so that may be their error."}, {"member": "MoCp(CO)2(NO)", "note": "With shared crowding, none. At 500 °C rev-vdW-DF2 favours solid C after MoCp(CO)2(NO), by 1.13 eV an atom; and MoO2 after HCOOH, by 0.63 eV an atom. The model keeps such atoms on top, for another dose to remove, so a real film may be less pure, or that solid. The precursor's carbon has no sink in the model's main runs, so any that stays shuts the face, and limits the growth by assumption. A lack of deposition by the precursor alone, or a window's upper end, is therefore no sign that it's stable. In the other limit, if its carbon can also become graphite with no barrier, which may be too easy, the precursor alone first goes on depositing at 575 °C in rev-vdW-DF2. Only bare C atoms and chains become graphite, so any other fragments can jam the face, and delay that by over 100 K. Near or below the simulated amounts of O*, DFT's layers rebuild the face or react, so their saturation is unsure, and a real face may go on reacting.", "r²SCAN+rVV10": 798.0, "optB88-vdW": 798.0, "RPBE": 723.0}, {"member": "MoCp2Cl2", "note": "None up to 923 K in rev-vdW-DF2, r²SCAN+rVV10, optB88-vdW and RPBE. As the precursor lands, a ligand already lets go of much of its hold on the metal, so its binding includes that, and its first barriers aren't those of the whole molecule. Whether a search finds such a form is partly chance, and can make similar precursors' binding differ by over 2 eV. The precursor's carbon has no sink in the model's main runs, so any that stays shuts the face, and limits the growth by assumption. A lack of deposition by the precursor alone, or a window's upper end, is therefore no sign that it's stable. In the other limit, if its carbon can also become graphite with no barrier, which may be too easy, the precursor alone first goes on depositing at 400 °C in rev-vdW-DF2. Only bare C atoms and chains become graphite, so any other fragments can jam the face, and delay that by over 100 K. Near or below the simulated amounts of O*, DFT's layers rebuild the face or react, so their saturation is unsure, and a real face may go on reacting."}, {"member": "MoF5", "note": "None up to 923 K in RPBE. Perhaps lower in rev-vdW-DF2 and optB88-vdW. With shared crowding, none. How much of it would form wasn't calculated. MoF4 leaves as fast as its vapour pressure in the model allows at 100 °C in rev-vdW-DF2; 175 to 225 °C in r²SCAN+rVV10; 150 to 175 °C in optB88-vdW. That rate is an upper bound, and the pressure can be several powers of ten off, so any etching, onset or end of growth there is unsure. Near or below the simulated amounts of O*, DFT's layers rebuild the face or react, so their saturation is unsure, and a real face may go on reacting.", "r²SCAN+rVV10": 348.0}, {"member": "MoF6", "note": "None up to 923 K in rev-vdW-DF2, r²SCAN+rVV10, optB88-vdW and RPBE. Near or below the simulated amounts of O*, DFT's layers rebuild the face or react, so their saturation is unsure, and a real face may go on reacting."}, {"member": "MoH2(EtCp)2", "note": "None up to 923 K in RPBE. With shared crowding, none. How much of it would form wasn't calculated. At 425 °C rev-vdW-DF2 favours solid C after MoH2(EtCp)2, by 0.56 eV an atom; and MoO2 after HCOOH, by 0.63 eV an atom. The model keeps such atoms on top, for another dose to remove, so a real film may be less pure, or that solid. As the precursor lands, a ligand already lets go of much of its hold on the metal, so its binding includes that, and its first barriers aren't those of the whole molecule. Whether a search finds such a form is partly chance, and can make similar precursors' binding differ by over 2 eV. The precursor's carbon has no sink in the model's main runs, so any that stays shuts the face, and limits the growth by assumption. A lack of deposition by the precursor alone, or a window's upper end, is therefore no sign that it's stable. In the other limit, if its carbon can also become graphite with no barrier, which may be too easy, the precursor alone first goes on depositing at 200 °C in rev-vdW-DF2. Only bare C atoms and chains become graphite, so any other fragments can jam the face, and delay that by over 100 K. At 400 °C in rev-vdW-DF2; 400 °C in optB88-vdW; 175 °C in RPBE, where no growth is given, Mo starts to deposit within 200 more cycles, though perhaps not as the pure film. A functional was run so long at one temperature at most, so growth may start late at others too. At 250 to 375 °C in RPBE the cycles don't settle, but swing, and their mean is given. Such swings need the model's uniform layer, and may not be real. Near or below the simulated amounts of O*, DFT's layers rebuild the face or react, so their saturation is unsure, and a real face may go on reacting.", "r²SCAN+rVV10": 698.0, "optB88-vdW": 698.0}, {"member": "MoH2Cp2", "note": "With shared crowding, none. How much of it would form wasn't calculated. As the precursor lands, a ligand already lets go of much of its hold on the metal, so its binding includes that, and its first barriers aren't those of the whole molecule. Whether a search finds such a form is partly chance, and can make similar precursors' binding differ by over 2 eV. The precursor's carbon has no sink in the model's main runs, so any that stays shuts the face, and limits the growth by assumption. A lack of deposition by the precursor alone, or a window's upper end, is therefore no sign that it's stable. In the other limit, if its carbon can also become graphite with no barrier, which may be too easy, the precursor alone first goes on depositing at 75 °C in rev-vdW-DF2. Only bare C atoms and chains become graphite, so any other fragments can jam the face, and delay that by over 100 K.", "r²SCAN+rVV10": 798.0, "optB88-vdW": 773.0, "RPBE": 673.0}, {"member": "MoHCp(CO)3", "note": "With shared crowding, none. How much of it would form wasn't calculated. The precursor's carbon has no sink in the model's main runs, so any that stays shuts the face, and limits the growth by assumption. A lack of deposition by the precursor alone, or a window's upper end, is therefore no sign that it's stable. In the other limit, if its carbon can also become graphite with no barrier, which may be too easy, the precursor alone first goes on depositing at 250 °C in rev-vdW-DF2. Only bare C atoms and chains become graphite, so any other fragments can jam the face, and delay that by over 100 K. At 350 and 525 °C in r²SCAN+rVV10 the cycles don't settle, but swing, and their mean is given. Such swings need the model's uniform layer, and may not be real. Near or below the simulated amounts of O*, DFT's layers rebuild the face or react, so their saturation is unsure, and a real face may go on reacting.", "r²SCAN+rVV10": 798.0, "optB88-vdW": 748.0, "RPBE": 798.0}, {"member": "MoI4", "note": "None up to 923 K in r²SCAN+rVV10 and optB88-vdW. MoI3 leaves as fast as its vapour pressure in the model allows at 400 to 425 °C in rev-vdW-DF2; 425 to 525 °C in r²SCAN+rVV10; 425 to 450 °C in optB88-vdW. That rate is an upper bound, and the pressure can be several powers of ten off, so any etching, onset or end of growth there is unsure. In rev-vdW-DF2 MoI4's dose is over 10,000 times its vapour pressure at 50 to 75 °C, so it would probably just condense there. The model doesn't let it, so any growth there may be false. Near or below the simulated amounts of O*, DFT's layers rebuild the face or react, so their saturation is unsure, and a real face may go on reacting.", "RPBE": 448.0}, {"member": "MoO2(acac)2", "note": "None up to 923 K in rev-vdW-DF2, r²SCAN+rVV10, optB88-vdW and RPBE. The precursor's carbon has no sink in the model's main runs, so any that stays shuts the face, and limits the growth by assumption. A lack of deposition by the precursor alone, or a window's upper end, is therefore no sign that it's stable. In the other limit, if its carbon can also become graphite with no barrier, which may be too easy, the precursor alone first goes on depositing at 625 °C in rev-vdW-DF2. Only bare C atoms and chains become graphite, so any other fragments can jam the face, and delay that by over 100 K. Near or below the simulated amounts of O*, DFT's layers rebuild the face or react, so their saturation is unsure, and a real face may go on reacting."}, {"member": "MoO2Br2", "note": "None up to 923 K in rev-vdW-DF2, r²SCAN+rVV10, optB88-vdW and RPBE. How much of it would form wasn't calculated. At 100 °C in rev-vdW-DF2 the cycles don't settle, but swing, and their mean is given. Such swings need the model's uniform layer, and may not be real. Near or below the simulated amounts of C* and O*, DFT's layers rebuild the face or react, so their saturation is unsure, and a real face may go on reacting."}, {"member": "MoO2Cl2", "note": "None up to 923 K in RPBE. Perhaps lower in rev-vdW-DF2 and optB88-vdW. With shared crowding, none. At 50 °C rev-vdW-DF2 favours solid MoCl2 after MoO2Cl2, by 0.09 eV an atom; and C after HCOOH, by 0.62 eV an atom. The model keeps such atoms on top, for another dose to remove, so a real film may be less pure, or that solid. Near or below the simulated amounts of O*, DFT's layers rebuild the face or react, so their saturation is unsure, and a real face may go on reacting.", "r²SCAN+rVV10": 348.0}, {"member": "MoO2F2", "note": "None up to 923 K in rev-vdW-DF2, r²SCAN+rVV10, optB88-vdW and RPBE. How much of it would form wasn't calculated. At 125 °C in r²SCAN+rVV10 the cycles don't settle, but swing, and their mean is given. Such swings need the model's uniform layer, and may not be real. Near or below the simulated amounts of O*, DFT's layers rebuild the face or react, so their saturation is unsure, and a real face may go on reacting."}, {"member": "MoO2I2", "note": "None up to 923 K in rev-vdW-DF2, r²SCAN+rVV10, optB88-vdW and RPBE. In rev-vdW-DF2 MoO2I2's dose is over 10,000 times its vapour pressure at 50 to 75 °C, so it would probably just condense there. The model doesn't let it, so any growth there may be false. Near or below the simulated amounts of O*, DFT's layers rebuild the face or react, so their saturation is unsure, and a real face may go on reacting."}, {"member": "MoOCl3", "note": "None up to 923 K in rev-vdW-DF2, optB88-vdW and RPBE. The cycles already deposit from 348 K in rev-vdW-DF2 (solid C), and only the favouring of that solid keeps this from counting. How much of it would form wasn't calculated. MoCl3 or MoCl4 or MoOCl2 leaves as fast as its vapour pressure in the model allows at 50 to 150 and 350 to 375 °C in optB88-vdW. That rate is an upper bound, and the pressure can be several powers of ten off, so any etching, onset or end of growth there is unsure. Near or below the simulated amounts of C* and O*, DFT's layers rebuild the face or react, so their saturation is unsure, and a real face may go on reacting.", "r²SCAN+rVV10": 348.0}, {"member": "MoOCl4", "note": "None up to 923 K in rev-vdW-DF2, r²SCAN+rVV10, optB88-vdW and RPBE. Near or below the simulated amounts of O*, DFT's layers rebuild the face or react, so their saturation is unsure, and a real face may go on reacting."}, {"member": "MoOF4", "note": "None up to 923 K in rev-vdW-DF2, r²SCAN+rVV10 and RPBE. Near or below the simulated amounts of C* and O*, DFT's layers rebuild the face or react, so their saturation is unsure, and a real face may go on reacting.", "optB88-vdW": 348.0}]}, {"quantity": "the lowest temperature at which the precursor by itself goes on depositing its metal, or a carbide, nitride, oxide or phosphide of it, in K", "methods_and_checks": ["Our own mean-field simulations of thermal ALD on one face of the film, every 25 °C from 50 to 650 °C, with rate constants from plane-wave DFT: rev-vdW-DF2's structures and vibrations, and each functional's single points. Doses are 10 Pa of the precursor for 2 s and 100 Pa of each co-reactant for 10 s. optB88-vdW is close kin to rev-vdW-DF2, and RPBE has no dispersion, which can give a molecule a false barrier to landing. The model has only the film's own surface and buries free carbon only where a quantity says so, so it can miss the decomposition that ends a real window. It assumes that by-products never return, so that an uphill cycle can run, that a dose of Si or B limits itself, and that just one layer of a compound film can react in a cycle, and mixes freely. It also assumes that H and a co-reactant's own species don't crowd the precursor's, though in DFT's layers they do. Many windows rest on that, so a note gives rev-vdW-DF2's value with shared crowding where it differs. Each cycle has its own list of steps, whose choice can change a carbon-bearing precursor's growth hundreds of times, and decide whether there is any. A full layer can jam, since a step's products need their whole size in it, which can give a false lack of growth. Growth can be very sensitive to those sizes: making one residue 7% smaller cut one cycle's a hundredfold, and giving fragments that differ only in H their own sizes, in place of one, moved some onsets by over 200 K, in several functionals alike. Growth counts as the film's where it's near its composition, the precursor doesn't go on depositing with its residues, and no one foreign solid stays favoured, with over one atom a nm² of its foreign elements on the face, through all the doses (in unlimited growth, the precursor's) of the last cycle, or of most of the last ones where they swing. One usually is after some dose, so a real film may be impure. Growth doesn't count as self-limited where a longer dose of the precursor, or of a co-reactant with Al or Zn, was found to raise the deposit steeply, to several layers. All four functionals put every checked deposition from a halide, a carbonyl or RuO4 too far uphill, by about half of its enthalpy's mean size, so a lack of growth, or etching, may be false even where they agree. This model missed our pass mark against published processes (70% of each outcome right, and temperatures within 50 K, better than guessing their median and 75% in order). So did an earlier version, whose cases guided its changes. It ran at its own doses, on flat faces, and is fitted to no case, but wasn't built blind to any. Growth counted, self-limited or not, at any temperature that the paper tried, unless one foreign solid stayed favoured. The figures are rev-vdW-DF2's. Its new cases are too few for a pass. Of 6 processes that grew the metal, it grew it in 3, but all of those are just old cases with one more dose. In 6 that grew an oxide or a nitride, it grew no metal, but nothing else either. For 7 precursors, its temperatures of decomposition were a mean 219 K from the published ones (42% of the absolute temperature; +162 K with its sign), or 120 K (23%; +40 K) if their carbon can become graphite, against 85 K for guessing their median. Many of the published ones are only upper bounds, and one is disputed. On the old cases, which are no test of the changes, it grew the metal in 19 of the 24 that did (RPBE in 4, and rev-vdW-DF2 in 2 if every adsorbate crowds every other), and wrongly in 3 of the 11 that didn't. It was off by 78 K (16%; +58 K) in 18 lowest reported temperatures of growth, against 47 K for guessing, and by 267 K (50%; +255 K) in 8 of decomposition, or 126 K (24%; +37 K) with graphite, against 86 K. Temperatures outside 50 to 650 °C count as those ends, and without graphite 9 of the 15 precursors didn't decompose below 650 °C. Most of the processes that grew the metal burn the ligands of Ru, Rh or Ir, and none confirms the model's growth from a chloride, or of a silicide or an aluminide. The model also missed our pass mark on published processes for Co, Cu, Ni, Pt, W and four nitrides, with no silicide or aluminide among them. They were listed beforehand, but the model was then changed after runs on closely related cycles, and a few weren't calculated. In rev-vdW-DF2 it grew the metal in 13 of 15 that did (7 if every adsorbate crowds every other, and 4 in RPBE), though two of those were only a Cu precursor's own decomposition. The count stayed at 13 until more of nitrogen's steps were added, which made it 14, but that came after these results had been seen, so the gain is no test. It grew the metal in just 2 of 12 more that had been set aside as poorer tests. It grew a conducting nitride in 2 of 10 that did, and only from 450 °C. Of 28 that gave an oxide, another nitride or nothing, it wrongly grew the conductor in 11 (4 with that crowding), and nothing in 14. With O₂ or O₃ as the only co-reactant, all 12 processes of Co, Cu, Ni and W really gave oxides, but it gave the metal in 7. It was off by a mean 122 K (23% of the absolute temperature; +89 K with its sign) in 11 lowest reported temperatures of growth, most of all on the nitrides, against 79 K for guessing their median. In 11 temperatures of decomposition, many only bounds and none on Cu or Ni, it was off by 264 K (51%; +264 K), or 135 K (26%; +84 K) with graphite, against 66 K. Those figures count as 650 °C the 2 that didn't grow below that, and the 7 that didn't decompose (1 with graphite)."], "members": [{"member": "Mo((CH3)3CN)2(N(CH3)2)2", "note": "No temperature can be given in rev-vdW-DF2, r²SCAN+rVV10, optB88-vdW and RPBE. The precursor's carbon has no sink in the model's main runs, so any that stays shuts the face, and limits the growth by assumption. A lack of deposition by the precursor alone, or a window's upper end, is therefore no sign that it's stable. In the other limit, if its carbon can also become graphite with no barrier, which may be too easy, the precursor alone first goes on depositing at 550 °C in rev-vdW-DF2. Only bare C atoms and chains become graphite, so any other fragments can jam the face, and delay that by over 100 K."}, {"member": "Mo((CH3)3CN)2Cl2", "note": "No temperature can be given in rev-vdW-DF2, r²SCAN+rVV10, optB88-vdW and RPBE. The precursor's carbon has no sink in the model's main runs, so any that stays shuts the face, and limits the growth by assumption. A lack of deposition by the precursor alone, or a window's upper end, is therefore no sign that it's stable. In the other limit, if its carbon can also become graphite with no barrier, which may be too easy, the precursor alone first goes on depositing at 625 °C in rev-vdW-DF2. Only bare C atoms and chains become graphite, so any other fragments can jam the face, and delay that by over 100 K."}, {"member": "Mo(C6H6)(CO)3", "note": "The precursor's carbon has no sink in the model's main runs, so any that stays shuts the face, and limits the growth by assumption. A lack of deposition by the precursor alone, or a window's upper end, is therefore no sign that it's stable. In the other limit, if its carbon can also become graphite with no barrier, which may be too easy, the precursor alone first goes on depositing at 225 °C in rev-vdW-DF2. Only bare C atoms and chains become graphite, so any other fragments can jam the face, and delay that by over 100 K. Near or below the simulated amounts of O*, DFT's layers rebuild the face or react, so their saturation is unsure, and a real face may go on reacting.", "rev-vdW-DF2": 648.0, "optB88-vdW": 523.0, "RPBE": 398.0}, {"member": "Mo(C6H6)2", "note": "Perhaps lower in RPBE. The precursor's carbon has no sink in the model's main runs, so any that stays shuts the face, and limits the growth by assumption. A lack of deposition by the precursor alone, or a window's upper end, is therefore no sign that it's stable. In the other limit, if its carbon can also become graphite with no barrier, which may be too easy, the precursor alone first goes on depositing at 150 °C in rev-vdW-DF2. Only bare C atoms and chains become graphite, so any other fragments can jam the face, and delay that by over 100 K."}, {"member": "Mo(CH2CHCH2)4", "note": "No temperature can be given in rev-vdW-DF2, r²SCAN+rVV10, optB88-vdW and RPBE. As the precursor lands, a ligand already lets go of much of its hold on the metal, so its binding includes that, and its first barriers aren't those of the whole molecule. Whether a search finds such a form is partly chance, and can make similar precursors' binding differ by over 2 eV. The precursor's carbon has no sink in the model's main runs, so any that stays shuts the face, and limits the growth by assumption. A lack of deposition by the precursor alone, or a window's upper end, is therefore no sign that it's stable. In the other limit, if its carbon can also become graphite with no barrier, which may be too easy, the precursor alone first goes on depositing at 225 °C in rev-vdW-DF2. Only bare C atoms and chains become graphite, so any other fragments can jam the face, and delay that by over 100 K."}, {"member": "Mo(CH2CHCH2)Cp(CO)2", "note": "No temperature can be given in rev-vdW-DF2, r²SCAN+rVV10, optB88-vdW and RPBE. As the precursor lands, a ligand already lets go of much of its hold on the metal, so its binding includes that, and its first barriers aren't those of the whole molecule. Whether a search finds such a form is partly chance, and can make similar precursors' binding differ by over 2 eV. The precursor's carbon has no sink in the model's main runs, so any that stays shuts the face, and limits the growth by assumption. A lack of deposition by the precursor alone, or a window's upper end, is therefore no sign that it's stable. In the other limit, if its carbon can also become graphite with no barrier, which may be too easy, the precursor alone first goes on depositing at 525 °C in rev-vdW-DF2. Only bare C atoms and chains become graphite, so any other fragments can jam the face, and delay that by over 100 K. Near or below the simulated amounts of O*, DFT's layers rebuild the face or react, so their saturation is unsure, and a real face may go on reacting."}, {"member": "Mo(CH2CHCHCH2)3", "note": "No temperature can be given in rev-vdW-DF2, r²SCAN+rVV10, optB88-vdW and RPBE. As the precursor lands, a ligand already lets go of much of its hold on the metal, so its binding includes that, and its first barriers aren't those of the whole molecule. Whether a search finds such a form is partly chance, and can make similar precursors' binding differ by over 2 eV. The precursor's carbon has no sink in the model's main runs, so any that stays shuts the face, and limits the growth by assumption. A lack of deposition by the precursor alone, or a window's upper end, is therefore no sign that it's stable. In the other limit, if its carbon can also become graphite with no barrier, which may be too easy, the precursor alone first goes on depositing at 125 °C in rev-vdW-DF2. Only bare C atoms and chains become graphite, so any other fragments can jam the face, and delay that by over 100 K."}, {"member": "Mo(CO)6", "note": "Perhaps lower in RPBE. The precursor's carbon has no sink in the model's main runs, so any that stays shuts the face, and limits the growth by assumption. A lack of deposition by the precursor alone, or a window's upper end, is therefore no sign that it's stable. In the other limit, if its carbon can also become graphite with no barrier, which may be too easy, the precursor alone first goes on depositing at 125 °C in rev-vdW-DF2. Only bare C atoms and chains become graphite, so any other fragments can jam the face, and delay that by over 100 K. Near or below the simulated amounts of O*, DFT's layers rebuild the face or react, so their saturation is unsure, and a real face may go on reacting.", "rev-vdW-DF2": 398.0, "r²SCAN+rVV10": 423.0, "optB88-vdW": 398.0}, {"member": "Mo(N(CH3)2)4", "note": "No temperature can be given in rev-vdW-DF2, r²SCAN+rVV10, optB88-vdW and RPBE. The precursor's carbon has no sink in the model's main runs, so any that stays shuts the face, and limits the growth by assumption. A lack of deposition by the precursor alone, or a window's upper end, is therefore no sign that it's stable. In the other limit, if its carbon can also become graphite with no barrier, which may be too easy, the precursor alone first goes on depositing at 525 °C in rev-vdW-DF2. Only bare C atoms and chains become graphite, so any other fragments can jam the face, and delay that by over 100 K."}, {"member": "Mo(PF3)6", "note": "None up to 923 K in rev-vdW-DF2, r²SCAN+rVV10, optB88-vdW and RPBE."}, {"member": "Mo(PhEt)2", "note": "No temperature can be given in r²SCAN+rVV10 and RPBE. With shared crowding, 873 K. The precursor's carbon has no sink in the model's main runs, so any that stays shuts the face, and limits the growth by assumption. A lack of deposition by the precursor alone, or a window's upper end, is therefore no sign that it's stable. In the other limit, if its carbon can also become graphite with no barrier, which may be too easy, the precursor alone first goes on depositing at 200 °C in rev-vdW-DF2. Only bare C atoms and chains become graphite, so any other fragments can jam the face, and delay that by over 100 K.", "rev-vdW-DF2": 923.0, "optB88-vdW": 898.0}, {"member": "Mo(PhMe)2", "note": "No temperature can be given in rev-vdW-DF2, r²SCAN+rVV10, optB88-vdW and RPBE. The precursor's carbon has no sink in the model's main runs, so any that stays shuts the face, and limits the growth by assumption. A lack of deposition by the precursor alone, or a window's upper end, is therefore no sign that it's stable. In the other limit, if its carbon can also become graphite with no barrier, which may be too easy, the precursor alone first goes on depositing at 100 °C in rev-vdW-DF2. Only bare C atoms and chains become graphite, so any other fragments can jam the face, and delay that by over 100 K."}, {"member": "Mo(acac)3", "note": "No temperature can be given in rev-vdW-DF2, r²SCAN+rVV10, optB88-vdW and RPBE. As the precursor lands, a ligand already lets go of much of its hold on the metal, so its binding includes that, and its first barriers aren't those of the whole molecule. Whether a search finds such a form is partly chance, and can make similar precursors' binding differ by over 2 eV. The precursor's carbon has no sink in the model's main runs, so any that stays shuts the face, and limits the growth by assumption. A lack of deposition by the precursor alone, or a window's upper end, is therefore no sign that it's stable. In the other limit, if its carbon can also become graphite with no barrier, which may be too easy, the precursor alone first goes on depositing at 625 °C in rev-vdW-DF2. Only bare C atoms and chains become graphite, so any other fragments can jam the face, and delay that by over 100 K. Near or below the simulated amounts of O*, DFT's layers rebuild the face or react, so their saturation is unsure, and a real face may go on reacting."}, {"member": "MoBr4", "note": "None up to 923 K in RPBE.", "rev-vdW-DF2": 723.0, "r²SCAN+rVV10": 823.0, "optB88-vdW": 748.0}, {"member": "MoCl4", "note": "None up to 923 K in rev-vdW-DF2, r²SCAN+rVV10, optB88-vdW and RPBE."}, {"member": "MoCl5", "note": "None up to 923 K in rev-vdW-DF2, r²SCAN+rVV10, optB88-vdW and RPBE. MoCl4 leaves as fast as its vapour pressure in the model allows at 50 °C in optB88-vdW. That rate is an upper bound, and the pressure can be several powers of ten off, so any etching, onset or end of growth there is unsure."}, {"member": "MoCp(CO)2(NO)", "note": "No temperature can be given in rev-vdW-DF2, r²SCAN+rVV10, optB88-vdW and RPBE. The precursor's carbon has no sink in the model's main runs, so any that stays shuts the face, and limits the growth by assumption. A lack of deposition by the precursor alone, or a window's upper end, is therefore no sign that it's stable. In the other limit, if its carbon can also become graphite with no barrier, which may be too easy, the precursor alone first goes on depositing at 575 °C in rev-vdW-DF2. Only bare C atoms and chains become graphite, so any other fragments can jam the face, and delay that by over 100 K. Near or below the simulated amounts of O*, DFT's layers rebuild the face or react, so their saturation is unsure, and a real face may go on reacting."}, {"member": "MoCp2Cl2", "note": "No temperature can be given in rev-vdW-DF2, r²SCAN+rVV10, optB88-vdW and RPBE. As the precursor lands, a ligand already lets go of much of its hold on the metal, so its binding includes that, and its first barriers aren't those of the whole molecule. Whether a search finds such a form is partly chance, and can make similar precursors' binding differ by over 2 eV. The precursor's carbon has no sink in the model's main runs, so any that stays shuts the face, and limits the growth by assumption. A lack of deposition by the precursor alone, or a window's upper end, is therefore no sign that it's stable. In the other limit, if its carbon can also become graphite with no barrier, which may be too easy, the precursor alone first goes on depositing at 400 °C in rev-vdW-DF2. Only bare C atoms and chains become graphite, so any other fragments can jam the face, and delay that by over 100 K."}, {"member": "MoF5", "note": "None up to 923 K in rev-vdW-DF2 and RPBE. MoF4 leaves as fast as its vapour pressure in the model allows at 100 °C in rev-vdW-DF2; 175 to 225 °C in r²SCAN+rVV10; 150 to 175 °C in optB88-vdW. That rate is an upper bound, and the pressure can be several powers of ten off, so any etching, onset or end of growth there is unsure.", "r²SCAN+rVV10": 448.0, "optB88-vdW": 423.0}, {"member": "MoF6", "note": "None up to 923 K in rev-vdW-DF2, r²SCAN+rVV10, optB88-vdW and RPBE."}, {"member": "MoH2(EtCp)2", "note": "No temperature can be given in rev-vdW-DF2, r²SCAN+rVV10 and optB88-vdW. As the precursor lands, a ligand already lets go of much of its hold on the metal, so its binding includes that, and its first barriers aren't those of the whole molecule. Whether a search finds such a form is partly chance, and can make similar precursors' binding differ by over 2 eV. The precursor's carbon has no sink in the model's main runs, so any that stays shuts the face, and limits the growth by assumption. A lack of deposition by the precursor alone, or a window's upper end, is therefore no sign that it's stable. In the other limit, if its carbon can also become graphite with no barrier, which may be too easy, the precursor alone first goes on depositing at 200 °C in rev-vdW-DF2. Only bare C atoms and chains become graphite, so any other fragments can jam the face, and delay that by over 100 K.", "RPBE": 398.0}, {"member": "MoH2Cp2", "note": "No temperature can be given in rev-vdW-DF2, r²SCAN+rVV10, optB88-vdW and RPBE. As the precursor lands, a ligand already lets go of much of its hold on the metal, so its binding includes that, and its first barriers aren't those of the whole molecule. Whether a search finds such a form is partly chance, and can make similar precursors' binding differ by over 2 eV. The precursor's carbon has no sink in the model's main runs, so any that stays shuts the face, and limits the growth by assumption. A lack of deposition by the precursor alone, or a window's upper end, is therefore no sign that it's stable. In the other limit, if its carbon can also become graphite with no barrier, which may be too easy, the precursor alone first goes on depositing at 75 °C in rev-vdW-DF2. Only bare C atoms and chains become graphite, so any other fragments can jam the face, and delay that by over 100 K."}, {"member": "MoHCp(CO)3", "note": "No temperature can be given in rev-vdW-DF2, r²SCAN+rVV10 and optB88-vdW. The precursor's carbon has no sink in the model's main runs, so any that stays shuts the face, and limits the growth by assumption. A lack of deposition by the precursor alone, or a window's upper end, is therefore no sign that it's stable. In the other limit, if its carbon can also become graphite with no barrier, which may be too easy, the precursor alone first goes on depositing at 250 °C in rev-vdW-DF2. Only bare C atoms and chains become graphite, so any other fragments can jam the face, and delay that by over 100 K. Near or below the simulated amounts of O*, DFT's layers rebuild the face or react, so their saturation is unsure, and a real face may go on reacting.", "RPBE": 523.0}, {"member": "MoI4", "note": "MoI3 leaves as fast as its vapour pressure in the model allows at 400 to 425 °C in rev-vdW-DF2; 425 to 525 °C in r²SCAN+rVV10; 425 to 450 °C in optB88-vdW. That rate is an upper bound, and the pressure can be several powers of ten off, so any etching, onset or end of growth there is unsure. In rev-vdW-DF2 MoI4's dose is over 10,000 times its vapour pressure at 50 to 75 °C, so it would probably just condense there. The model doesn't let it, so any growth there may be false.", "rev-vdW-DF2": 523.0, "optB88-vdW": 548.0, "RPBE": 448.0}, {"member": "MoO2(acac)2", "note": "No temperature can be given in rev-vdW-DF2, r²SCAN+rVV10, optB88-vdW and RPBE. The precursor's carbon has no sink in the model's main runs, so any that stays shuts the face, and limits the growth by assumption. A lack of deposition by the precursor alone, or a window's upper end, is therefore no sign that it's stable. In the other limit, if its carbon can also become graphite with no barrier, which may be too easy, the precursor alone first goes on depositing at 625 °C in rev-vdW-DF2. Only bare C atoms and chains become graphite, so any other fragments can jam the face, and delay that by over 100 K. Near or below the simulated amounts of O*, DFT's layers rebuild the face or react, so their saturation is unsure, and a real face may go on reacting."}, {"member": "MoO2Br2", "note": "None up to 923 K in rev-vdW-DF2, r²SCAN+rVV10, optB88-vdW and RPBE. Near or below the simulated amounts of O*, DFT's layers rebuild the face or react, so their saturation is unsure, and a real face may go on reacting."}, {"member": "MoO2Cl2", "note": "None up to 923 K in rev-vdW-DF2, r²SCAN+rVV10, optB88-vdW and RPBE. Near or below the simulated amounts of O*, DFT's layers rebuild the face or react, so their saturation is unsure, and a real face may go on reacting."}, {"member": "MoO2F2", "note": "None up to 923 K in rev-vdW-DF2, r²SCAN+rVV10, optB88-vdW and RPBE. Near or below the simulated amounts of O*, DFT's layers rebuild the face or react, so their saturation is unsure, and a real face may go on reacting."}, {"member": "MoO2I2", "note": "None up to 923 K in rev-vdW-DF2, r²SCAN+rVV10, optB88-vdW and RPBE. In rev-vdW-DF2 MoO2I2's dose is over 10,000 times its vapour pressure at 50 to 75 °C, so it would probably just condense there. The model doesn't let it, so any growth there may be false. Near or below the simulated amounts of O*, DFT's layers rebuild the face or react, so their saturation is unsure, and a real face may go on reacting."}, {"member": "MoOCl3", "note": "None up to 923 K in r²SCAN+rVV10, optB88-vdW and RPBE. MoCl3 or MoCl4 or MoOCl2 leaves as fast as its vapour pressure in the model allows at 50 to 150 and 350 to 375 °C in optB88-vdW. That rate is an upper bound, and the pressure can be several powers of ten off, so any etching, onset or end of growth there is unsure. Near or below the simulated amounts of O*, DFT's layers rebuild the face or react, so their saturation is unsure, and a real face may go on reacting.", "rev-vdW-DF2": 648.0}, {"member": "MoOCl4", "note": "None up to 923 K in rev-vdW-DF2, r²SCAN+rVV10, optB88-vdW and RPBE. Near or below the simulated amounts of O*, DFT's layers rebuild the face or react, so their saturation is unsure, and a real face may go on reacting."}, {"member": "MoOF4", "note": "None up to 923 K in rev-vdW-DF2, r²SCAN+rVV10, optB88-vdW and RPBE. Near or below the simulated amounts of O*, DFT's layers rebuild the face or react, so their saturation is unsure, and a real face may go on reacting."}]}, {"quantity": "the lowest temperature at which one dose of the precursor by itself leaves a C atom a nm² in broken ligands, in K", "methods_and_checks": ["Our own mean-field simulations of thermal ALD on one face of the film, every 25 °C from 50 to 650 °C, with rate constants from plane-wave DFT: rev-vdW-DF2's structures and vibrations, and each functional's single points. Doses are 10 Pa of the precursor for 2 s and 100 Pa of each co-reactant for 10 s. optB88-vdW is close kin to rev-vdW-DF2, and RPBE has no dispersion, which can give a molecule a false barrier to landing. The model has only the film's own surface and buries free carbon only where a quantity says so, so it can miss the decomposition that ends a real window. It assumes that by-products never return, so that an uphill cycle can run, that a dose of Si or B limits itself, and that just one layer of a compound film can react in a cycle, and mixes freely. It also assumes that H and a co-reactant's own species don't crowd the precursor's, though in DFT's layers they do. Many windows rest on that, so a note gives rev-vdW-DF2's value with shared crowding where it differs. Each cycle has its own list of steps, whose choice can change a carbon-bearing precursor's growth hundreds of times, and decide whether there is any. A full layer can jam, since a step's products need their whole size in it, which can give a false lack of growth. Growth can be very sensitive to those sizes: making one residue 7% smaller cut one cycle's a hundredfold, and giving fragments that differ only in H their own sizes, in place of one, moved some onsets by over 200 K, in several functionals alike. Growth counts as the film's where it's near its composition, the precursor doesn't go on depositing with its residues, and no one foreign solid stays favoured, with over one atom a nm² of its foreign elements on the face, through all the doses (in unlimited growth, the precursor's) of the last cycle, or of most of the last ones where they swing. One usually is after some dose, so a real film may be impure. Growth doesn't count as self-limited where a longer dose of the precursor, or of a co-reactant with Al or Zn, was found to raise the deposit steeply, to several layers. All four functionals put every checked deposition from a halide, a carbonyl or RuO4 too far uphill, by about half of its enthalpy's mean size, so a lack of growth, or etching, may be false even where they agree. This model missed our pass mark against published processes (70% of each outcome right, and temperatures within 50 K, better than guessing their median and 75% in order). So did an earlier version, whose cases guided its changes. It ran at its own doses, on flat faces, and is fitted to no case, but wasn't built blind to any. Growth counted, self-limited or not, at any temperature that the paper tried, unless one foreign solid stayed favoured. The figures are rev-vdW-DF2's. Its new cases are too few for a pass. Of 6 processes that grew the metal, it grew it in 3, but all of those are just old cases with one more dose. In 6 that grew an oxide or a nitride, it grew no metal, but nothing else either. For 7 precursors, its temperatures of decomposition were a mean 219 K from the published ones (42% of the absolute temperature; +162 K with its sign), or 120 K (23%; +40 K) if their carbon can become graphite, against 85 K for guessing their median. Many of the published ones are only upper bounds, and one is disputed. On the old cases, which are no test of the changes, it grew the metal in 19 of the 24 that did (RPBE in 4, and rev-vdW-DF2 in 2 if every adsorbate crowds every other), and wrongly in 3 of the 11 that didn't. It was off by 78 K (16%; +58 K) in 18 lowest reported temperatures of growth, against 47 K for guessing, and by 267 K (50%; +255 K) in 8 of decomposition, or 126 K (24%; +37 K) with graphite, against 86 K. Temperatures outside 50 to 650 °C count as those ends, and without graphite 9 of the 15 precursors didn't decompose below 650 °C. Most of the processes that grew the metal burn the ligands of Ru, Rh or Ir, and none confirms the model's growth from a chloride, or of a silicide or an aluminide. The model also missed our pass mark on published processes for Co, Cu, Ni, Pt, W and four nitrides, with no silicide or aluminide among them. They were listed beforehand, but the model was then changed after runs on closely related cycles, and a few weren't calculated. In rev-vdW-DF2 it grew the metal in 13 of 15 that did (7 if every adsorbate crowds every other, and 4 in RPBE), though two of those were only a Cu precursor's own decomposition. The count stayed at 13 until more of nitrogen's steps were added, which made it 14, but that came after these results had been seen, so the gain is no test. It grew the metal in just 2 of 12 more that had been set aside as poorer tests. It grew a conducting nitride in 2 of 10 that did, and only from 450 °C. Of 28 that gave an oxide, another nitride or nothing, it wrongly grew the conductor in 11 (4 with that crowding), and nothing in 14. With O₂ or O₃ as the only co-reactant, all 12 processes of Co, Cu, Ni and W really gave oxides, but it gave the metal in 7. It was off by a mean 122 K (23% of the absolute temperature; +89 K with its sign) in 11 lowest reported temperatures of growth, most of all on the nitrides, against 79 K for guessing their median. In 11 temperatures of decomposition, many only bounds and none on Cu or Ni, it was off by 264 K (51%; +264 K), or 135 K (26%; +84 K) with graphite, against 66 K. Those figures count as 650 °C the 2 that didn't grow below that, and the 7 that didn't decompose (1 with graphite)."], "members": [{"member": "Mo((CH3)3CN)2(N(CH3)2)2", "note": "None up to 923 K in RPBE. Perhaps lower in rev-vdW-DF2, r²SCAN+rVV10 and optB88-vdW. The precursor's carbon has no sink in the model's main runs, so any that stays shuts the face, and limits the growth by assumption. A lack of deposition by the precursor alone, or a window's upper end, is therefore no sign that it's stable. In the other limit, if its carbon can also become graphite with no barrier, which may be too easy, the precursor alone first goes on depositing at 550 °C in rev-vdW-DF2. Only bare C atoms and chains become graphite, so any other fragments can jam the face, and delay that by over 100 K."}, {"member": "Mo((CH3)3CN)2Cl2", "note": "Perhaps lower in rev-vdW-DF2, r²SCAN+rVV10, optB88-vdW and RPBE. The precursor's carbon has no sink in the model's main runs, so any that stays shuts the face, and limits the growth by assumption. A lack of deposition by the precursor alone, or a window's upper end, is therefore no sign that it's stable. In the other limit, if its carbon can also become graphite with no barrier, which may be too easy, the precursor alone first goes on depositing at 625 °C in rev-vdW-DF2. Only bare C atoms and chains become graphite, so any other fragments can jam the face, and delay that by over 100 K."}, {"member": "Mo(C6H6)(CO)3", "note": "The precursor's carbon has no sink in the model's main runs, so any that stays shuts the face, and limits the growth by assumption. A lack of deposition by the precursor alone, or a window's upper end, is therefore no sign that it's stable. In the other limit, if its carbon can also become graphite with no barrier, which may be too easy, the precursor alone first goes on depositing at 225 °C in rev-vdW-DF2. Only bare C atoms and chains become graphite, so any other fragments can jam the face, and delay that by over 100 K. Near or below the simulated amounts of O*, DFT's layers rebuild the face or react, so their saturation is unsure, and a real face may go on reacting.", "rev-vdW-DF2": 473.0, "r²SCAN+rVV10": 498.0, "optB88-vdW": 473.0}, {"member": "Mo(C6H6)2", "note": "Perhaps lower in rev-vdW-DF2, r²SCAN+rVV10, optB88-vdW and RPBE. The precursor's carbon has no sink in the model's main runs, so any that stays shuts the face, and limits the growth by assumption. A lack of deposition by the precursor alone, or a window's upper end, is therefore no sign that it's stable. In the other limit, if its carbon can also become graphite with no barrier, which may be too easy, the precursor alone first goes on depositing at 150 °C in rev-vdW-DF2. Only bare C atoms and chains become graphite, so any other fragments can jam the face, and delay that by over 100 K."}, {"member": "Mo(CH2CHCH2)4", "note": "Perhaps lower in rev-vdW-DF2, r²SCAN+rVV10, optB88-vdW and RPBE. As the precursor lands, a ligand already lets go of much of its hold on the metal, so its binding includes that, and its first barriers aren't those of the whole molecule. Whether a search finds such a form is partly chance, and can make similar precursors' binding differ by over 2 eV. The precursor's carbon has no sink in the model's main runs, so any that stays shuts the face, and limits the growth by assumption. A lack of deposition by the precursor alone, or a window's upper end, is therefore no sign that it's stable. In the other limit, if its carbon can also become graphite with no barrier, which may be too easy, the precursor alone first goes on depositing at 225 °C in rev-vdW-DF2. Only bare C atoms and chains become graphite, so any other fragments can jam the face, and delay that by over 100 K."}, {"member": "Mo(CH2CHCH2)Cp(CO)2", "note": "Perhaps lower in rev-vdW-DF2, r²SCAN+rVV10, optB88-vdW and RPBE. As the precursor lands, a ligand already lets go of much of its hold on the metal, so its binding includes that, and its first barriers aren't those of the whole molecule. Whether a search finds such a form is partly chance, and can make similar precursors' binding differ by over 2 eV. The precursor's carbon has no sink in the model's main runs, so any that stays shuts the face, and limits the growth by assumption. A lack of deposition by the precursor alone, or a window's upper end, is therefore no sign that it's stable. In the other limit, if its carbon can also become graphite with no barrier, which may be too easy, the precursor alone first goes on depositing at 525 °C in rev-vdW-DF2. Only bare C atoms and chains become graphite, so any other fragments can jam the face, and delay that by over 100 K. Near or below the simulated amounts of O*, DFT's layers rebuild the face or react, so their saturation is unsure, and a real face may go on reacting."}, {"member": "Mo(CH2CHCHCH2)3", "note": "Perhaps lower in rev-vdW-DF2, r²SCAN+rVV10, optB88-vdW and RPBE. As the precursor lands, a ligand already lets go of much of its hold on the metal, so its binding includes that, and its first barriers aren't those of the whole molecule. Whether a search finds such a form is partly chance, and can make similar precursors' binding differ by over 2 eV. The precursor's carbon has no sink in the model's main runs, so any that stays shuts the face, and limits the growth by assumption. A lack of deposition by the precursor alone, or a window's upper end, is therefore no sign that it's stable. In the other limit, if its carbon can also become graphite with no barrier, which may be too easy, the precursor alone first goes on depositing at 125 °C in rev-vdW-DF2. Only bare C atoms and chains become graphite, so any other fragments can jam the face, and delay that by over 100 K."}, {"member": "Mo(CO)6", "note": "The precursor's carbon has no sink in the model's main runs, so any that stays shuts the face, and limits the growth by assumption. A lack of deposition by the precursor alone, or a window's upper end, is therefore no sign that it's stable. In the other limit, if its carbon can also become graphite with no barrier, which may be too easy, the precursor alone first goes on depositing at 125 °C in rev-vdW-DF2. Only bare C atoms and chains become graphite, so any other fragments can jam the face, and delay that by over 100 K. Near or below the simulated amounts of O*, DFT's layers rebuild the face or react, so their saturation is unsure, and a real face may go on reacting.", "rev-vdW-DF2": 473.0, "r²SCAN+rVV10": 523.0, "optB88-vdW": 448.0, "RPBE": 398.0}, {"member": "Mo(N(CH3)2)4", "note": "Perhaps lower in rev-vdW-DF2, r²SCAN+rVV10, optB88-vdW and RPBE. The precursor's carbon has no sink in the model's main runs, so any that stays shuts the face, and limits the growth by assumption. A lack of deposition by the precursor alone, or a window's upper end, is therefore no sign that it's stable. In the other limit, if its carbon can also become graphite with no barrier, which may be too easy, the precursor alone first goes on depositing at 525 °C in rev-vdW-DF2. Only bare C atoms and chains become graphite, so any other fragments can jam the face, and delay that by over 100 K."}, {"member": "Mo(PhEt)2", "note": "None up to 923 K in RPBE. Perhaps lower in rev-vdW-DF2, r²SCAN+rVV10 and optB88-vdW. The precursor's carbon has no sink in the model's main runs, so any that stays shuts the face, and limits the growth by assumption. A lack of deposition by the precursor alone, or a window's upper end, is therefore no sign that it's stable. In the other limit, if its carbon can also become graphite with no barrier, which may be too easy, the precursor alone first goes on depositing at 200 °C in rev-vdW-DF2. Only bare C atoms and chains become graphite, so any other fragments can jam the face, and delay that by over 100 K."}, {"member": "Mo(PhMe)2", "note": "None up to 923 K in RPBE. Perhaps lower in rev-vdW-DF2, r²SCAN+rVV10 and optB88-vdW. The precursor's carbon has no sink in the model's main runs, so any that stays shuts the face, and limits the growth by assumption. A lack of deposition by the precursor alone, or a window's upper end, is therefore no sign that it's stable. In the other limit, if its carbon can also become graphite with no barrier, which may be too easy, the precursor alone first goes on depositing at 100 °C in rev-vdW-DF2. Only bare C atoms and chains become graphite, so any other fragments can jam the face, and delay that by over 100 K."}, {"member": "Mo(acac)3", "note": "Perhaps lower in RPBE. As the precursor lands, a ligand already lets go of much of its hold on the metal, so its binding includes that, and its first barriers aren't those of the whole molecule. Whether a search finds such a form is partly chance, and can make similar precursors' binding differ by over 2 eV. The precursor's carbon has no sink in the model's main runs, so any that stays shuts the face, and limits the growth by assumption. A lack of deposition by the precursor alone, or a window's upper end, is therefore no sign that it's stable. In the other limit, if its carbon can also become graphite with no barrier, which may be too easy, the precursor alone first goes on depositing at 625 °C in rev-vdW-DF2. Only bare C atoms and chains become graphite, so any other fragments can jam the face, and delay that by over 100 K. Near or below the simulated amounts of O*, DFT's layers rebuild the face or react, so their saturation is unsure, and a real face may go on reacting.", "rev-vdW-DF2": 348.0, "r²SCAN+rVV10": 423.0, "optB88-vdW": 348.0}, {"member": "MoCp(CO)2(NO)", "note": "The precursor's carbon has no sink in the model's main runs, so any that stays shuts the face, and limits the growth by assumption. A lack of deposition by the precursor alone, or a window's upper end, is therefore no sign that it's stable. In the other limit, if its carbon can also become graphite with no barrier, which may be too easy, the precursor alone first goes on depositing at 575 °C in rev-vdW-DF2. Only bare C atoms and chains become graphite, so any other fragments can jam the face, and delay that by over 100 K. Near or below the simulated amounts of O*, DFT's layers rebuild the face or react, so their saturation is unsure, and a real face may go on reacting.", "rev-vdW-DF2": 673.0, "r²SCAN+rVV10": 723.0, "optB88-vdW": 698.0, "RPBE": 648.0}, {"member": "MoCp2Cl2", "note": "Perhaps lower in rev-vdW-DF2, r²SCAN+rVV10, optB88-vdW and RPBE. As the precursor lands, a ligand already lets go of much of its hold on the metal, so its binding includes that, and its first barriers aren't those of the whole molecule. Whether a search finds such a form is partly chance, and can make similar precursors' binding differ by over 2 eV. The precursor's carbon has no sink in the model's main runs, so any that stays shuts the face, and limits the growth by assumption. A lack of deposition by the precursor alone, or a window's upper end, is therefore no sign that it's stable. In the other limit, if its carbon can also become graphite with no barrier, which may be too easy, the precursor alone first goes on depositing at 400 °C in rev-vdW-DF2. Only bare C atoms and chains become graphite, so any other fragments can jam the face, and delay that by over 100 K."}, {"member": "MoH2(EtCp)2", "note": "Perhaps lower in rev-vdW-DF2, r²SCAN+rVV10, optB88-vdW and RPBE. As the precursor lands, a ligand already lets go of much of its hold on the metal, so its binding includes that, and its first barriers aren't those of the whole molecule. Whether a search finds such a form is partly chance, and can make similar precursors' binding differ by over 2 eV. The precursor's carbon has no sink in the model's main runs, so any that stays shuts the face, and limits the growth by assumption. A lack of deposition by the precursor alone, or a window's upper end, is therefore no sign that it's stable. In the other limit, if its carbon can also become graphite with no barrier, which may be too easy, the precursor alone first goes on depositing at 200 °C in rev-vdW-DF2. Only bare C atoms and chains become graphite, so any other fragments can jam the face, and delay that by over 100 K."}, {"member": "MoH2Cp2", "note": "Perhaps lower in rev-vdW-DF2, r²SCAN+rVV10, optB88-vdW and RPBE. As the precursor lands, a ligand already lets go of much of its hold on the metal, so its binding includes that, and its first barriers aren't those of the whole molecule. Whether a search finds such a form is partly chance, and can make similar precursors' binding differ by over 2 eV. The precursor's carbon has no sink in the model's main runs, so any that stays shuts the face, and limits the growth by assumption. A lack of deposition by the precursor alone, or a window's upper end, is therefore no sign that it's stable. In the other limit, if its carbon can also become graphite with no barrier, which may be too easy, the precursor alone first goes on depositing at 75 °C in rev-vdW-DF2. Only bare C atoms and chains become graphite, so any other fragments can jam the face, and delay that by over 100 K."}, {"member": "MoHCp(CO)3", "note": "With shared crowding, 473 K. The precursor's carbon has no sink in the model's main runs, so any that stays shuts the face, and limits the growth by assumption. A lack of deposition by the precursor alone, or a window's upper end, is therefore no sign that it's stable. In the other limit, if its carbon can also become graphite with no barrier, which may be too easy, the precursor alone first goes on depositing at 250 °C in rev-vdW-DF2. Only bare C atoms and chains become graphite, so any other fragments can jam the face, and delay that by over 100 K. Near or below the simulated amounts of O*, DFT's layers rebuild the face or react, so their saturation is unsure, and a real face may go on reacting.", "rev-vdW-DF2": 523.0, "r²SCAN+rVV10": 548.0, "optB88-vdW": 498.0, "RPBE": 448.0}, {"member": "MoO2(acac)2", "note": "Perhaps lower in rev-vdW-DF2, r²SCAN+rVV10, optB88-vdW and RPBE. The precursor's carbon has no sink in the model's main runs, so any that stays shuts the face, and limits the growth by assumption. A lack of deposition by the precursor alone, or a window's upper end, is therefore no sign that it's stable. In the other limit, if its carbon can also become graphite with no barrier, which may be too easy, the precursor alone first goes on depositing at 625 °C in rev-vdW-DF2. Only bare C atoms and chains become graphite, so any other fragments can jam the face, and delay that by over 100 K. Near or below the simulated amounts of O*, DFT's layers rebuild the face or react, so their saturation is unsure, and a real face may go on reacting."}]}, {"quantity": "the lowest temperature at which the precursor by itself goes on depositing if its carbon can also become graphite with no barrier, in K", "methods_and_checks": ["Our own mean-field simulations of thermal ALD on one face of the film, every 25 °C from 50 to 650 °C, with rate constants from plane-wave DFT: rev-vdW-DF2's structures and vibrations, and each functional's single points. Doses are 10 Pa of the precursor for 2 s and 100 Pa of each co-reactant for 10 s. optB88-vdW is close kin to rev-vdW-DF2, and RPBE has no dispersion, which can give a molecule a false barrier to landing. The model has only the film's own surface and buries free carbon only where a quantity says so, so it can miss the decomposition that ends a real window. It assumes that by-products never return, so that an uphill cycle can run, that a dose of Si or B limits itself, and that just one layer of a compound film can react in a cycle, and mixes freely. It also assumes that H and a co-reactant's own species don't crowd the precursor's, though in DFT's layers they do. Many windows rest on that, so a note gives rev-vdW-DF2's value with shared crowding where it differs. Each cycle has its own list of steps, whose choice can change a carbon-bearing precursor's growth hundreds of times, and decide whether there is any. A full layer can jam, since a step's products need their whole size in it, which can give a false lack of growth. Growth can be very sensitive to those sizes: making one residue 7% smaller cut one cycle's a hundredfold, and giving fragments that differ only in H their own sizes, in place of one, moved some onsets by over 200 K, in several functionals alike. Growth counts as the film's where it's near its composition, the precursor doesn't go on depositing with its residues, and no one foreign solid stays favoured, with over one atom a nm² of its foreign elements on the face, through all the doses (in unlimited growth, the precursor's) of the last cycle, or of most of the last ones where they swing. One usually is after some dose, so a real film may be impure. Growth doesn't count as self-limited where a longer dose of the precursor, or of a co-reactant with Al or Zn, was found to raise the deposit steeply, to several layers. All four functionals put every checked deposition from a halide, a carbonyl or RuO4 too far uphill, by about half of its enthalpy's mean size, so a lack of growth, or etching, may be false even where they agree. This model missed our pass mark against published processes (70% of each outcome right, and temperatures within 50 K, better than guessing their median and 75% in order). So did an earlier version, whose cases guided its changes. It ran at its own doses, on flat faces, and is fitted to no case, but wasn't built blind to any. Growth counted, self-limited or not, at any temperature that the paper tried, unless one foreign solid stayed favoured. The figures are rev-vdW-DF2's. Its new cases are too few for a pass. Of 6 processes that grew the metal, it grew it in 3, but all of those are just old cases with one more dose. In 6 that grew an oxide or a nitride, it grew no metal, but nothing else either. For 7 precursors, its temperatures of decomposition were a mean 219 K from the published ones (42% of the absolute temperature; +162 K with its sign), or 120 K (23%; +40 K) if their carbon can become graphite, against 85 K for guessing their median. Many of the published ones are only upper bounds, and one is disputed. On the old cases, which are no test of the changes, it grew the metal in 19 of the 24 that did (RPBE in 4, and rev-vdW-DF2 in 2 if every adsorbate crowds every other), and wrongly in 3 of the 11 that didn't. It was off by 78 K (16%; +58 K) in 18 lowest reported temperatures of growth, against 47 K for guessing, and by 267 K (50%; +255 K) in 8 of decomposition, or 126 K (24%; +37 K) with graphite, against 86 K. Temperatures outside 50 to 650 °C count as those ends, and without graphite 9 of the 15 precursors didn't decompose below 650 °C. Most of the processes that grew the metal burn the ligands of Ru, Rh or Ir, and none confirms the model's growth from a chloride, or of a silicide or an aluminide. The model also missed our pass mark on published processes for Co, Cu, Ni, Pt, W and four nitrides, with no silicide or aluminide among them. They were listed beforehand, but the model was then changed after runs on closely related cycles, and a few weren't calculated. In rev-vdW-DF2 it grew the metal in 13 of 15 that did (7 if every adsorbate crowds every other, and 4 in RPBE), though two of those were only a Cu precursor's own decomposition. The count stayed at 13 until more of nitrogen's steps were added, which made it 14, but that came after these results had been seen, so the gain is no test. It grew the metal in just 2 of 12 more that had been set aside as poorer tests. It grew a conducting nitride in 2 of 10 that did, and only from 450 °C. Of 28 that gave an oxide, another nitride or nothing, it wrongly grew the conductor in 11 (4 with that crowding), and nothing in 14. With O₂ or O₃ as the only co-reactant, all 12 processes of Co, Cu, Ni and W really gave oxides, but it gave the metal in 7. It was off by a mean 122 K (23% of the absolute temperature; +89 K with its sign) in 11 lowest reported temperatures of growth, most of all on the nitrides, against 79 K for guessing their median. In 11 temperatures of decomposition, many only bounds and none on Cu or Ni, it was off by 264 K (51%; +264 K), or 135 K (26%; +84 K) with graphite, against 66 K. Those figures count as 650 °C the 2 that didn't grow below that, and the 7 that didn't decompose (1 with graphite)."], "members": [{"member": "Mo((CH3)3CN)2(N(CH3)2)2", "note": "No temperature can be given in RPBE. The precursor's carbon has no sink in the model's main runs, so any that stays shuts the face, and limits the growth by assumption. A lack of deposition by the precursor alone, or a window's upper end, is therefore no sign that it's stable. In the other limit, if its carbon can also become graphite with no barrier, which may be too easy, the precursor alone first goes on depositing at 550 °C in rev-vdW-DF2. Only bare C atoms and chains become graphite, so any other fragments can jam the face, and delay that by over 100 K.", "rev-vdW-DF2": 823.0, "r²SCAN+rVV10": 873.0, "optB88-vdW": 823.0}, {"member": "Mo((CH3)3CN)2Cl2", "note": "No temperature can be given in RPBE. With shared crowding, none. The precursor's carbon has no sink in the model's main runs, so any that stays shuts the face, and limits the growth by assumption. A lack of deposition by the precursor alone, or a window's upper end, is therefore no sign that it's stable. In the other limit, if its carbon can also become graphite with no barrier, which may be too easy, the precursor alone first goes on depositing at 625 °C in rev-vdW-DF2. Only bare C atoms and chains become graphite, so any other fragments can jam the face, and delay that by over 100 K.", "rev-vdW-DF2": 898.0, "r²SCAN+rVV10": 873.0, "optB88-vdW": 898.0}, {"member": "Mo(C6H6)(CO)3", "note": "The precursor's carbon has no sink in the model's main runs, so any that stays shuts the face, and limits the growth by assumption. A lack of deposition by the precursor alone, or a window's upper end, is therefore no sign that it's stable. In the other limit, if its carbon can also become graphite with no barrier, which may be too easy, the precursor alone first goes on depositing at 225 °C in rev-vdW-DF2. Only bare C atoms and chains become graphite, so any other fragments can jam the face, and delay that by over 100 K. Near or below the simulated amounts of O*, DFT's layers rebuild the face or react, so their saturation is unsure, and a real face may go on reacting.", "rev-vdW-DF2": 498.0, "r²SCAN+rVV10": 523.0, "optB88-vdW": 498.0}, {"member": "Mo(C6H6)2", "note": "Perhaps lower in RPBE. The precursor's carbon has no sink in the model's main runs, so any that stays shuts the face, and limits the growth by assumption. A lack of deposition by the precursor alone, or a window's upper end, is therefore no sign that it's stable. In the other limit, if its carbon can also become graphite with no barrier, which may be too easy, the precursor alone first goes on depositing at 150 °C in rev-vdW-DF2. Only bare C atoms and chains become graphite, so any other fragments can jam the face, and delay that by over 100 K.", "rev-vdW-DF2": 423.0, "r²SCAN+rVV10": 423.0, "optB88-vdW": 423.0}, {"member": "Mo(CH2CHCH2)4", "note": "As the precursor lands, a ligand already lets go of much of its hold on the metal, so its binding includes that, and its first barriers aren't those of the whole molecule. Whether a search finds such a form is partly chance, and can make similar precursors' binding differ by over 2 eV. The precursor's carbon has no sink in the model's main runs, so any that stays shuts the face, and limits the growth by assumption. A lack of deposition by the precursor alone, or a window's upper end, is therefore no sign that it's stable. In the other limit, if its carbon can also become graphite with no barrier, which may be too easy, the precursor alone first goes on depositing at 225 °C in rev-vdW-DF2. Only bare C atoms and chains become graphite, so any other fragments can jam the face, and delay that by over 100 K.", "rev-vdW-DF2": 498.0, "r²SCAN+rVV10": 523.0, "optB88-vdW": 448.0, "RPBE": 448.0}, {"member": "Mo(CH2CHCH2)Cp(CO)2", "note": "As the precursor lands, a ligand already lets go of much of its hold on the metal, so its binding includes that, and its first barriers aren't those of the whole molecule. Whether a search finds such a form is partly chance, and can make similar precursors' binding differ by over 2 eV. The precursor's carbon has no sink in the model's main runs, so any that stays shuts the face, and limits the growth by assumption. A lack of deposition by the precursor alone, or a window's upper end, is therefore no sign that it's stable. In the other limit, if its carbon can also become graphite with no barrier, which may be too easy, the precursor alone first goes on depositing at 525 °C in rev-vdW-DF2. Only bare C atoms and chains become graphite, so any other fragments can jam the face, and delay that by over 100 K. Near or below the simulated amounts of O*, DFT's layers rebuild the face or react, so their saturation is unsure, and a real face may go on reacting.", "rev-vdW-DF2": 798.0, "r²SCAN+rVV10": 873.0, "optB88-vdW": 823.0}, {"member": "Mo(CH2CHCHCH2)3", "note": "As the precursor lands, a ligand already lets go of much of its hold on the metal, so its binding includes that, and its first barriers aren't those of the whole molecule. Whether a search finds such a form is partly chance, and can make similar precursors' binding differ by over 2 eV. The precursor's carbon has no sink in the model's main runs, so any that stays shuts the face, and limits the growth by assumption. A lack of deposition by the precursor alone, or a window's upper end, is therefore no sign that it's stable. In the other limit, if its carbon can also become graphite with no barrier, which may be too easy, the precursor alone first goes on depositing at 125 °C in rev-vdW-DF2. Only bare C atoms and chains become graphite, so any other fragments can jam the face, and delay that by over 100 K.", "rev-vdW-DF2": 398.0, "r²SCAN+rVV10": 423.0, "optB88-vdW": 348.0, "RPBE": 348.0}, {"member": "Mo(CO)6", "note": "Perhaps lower in RPBE. The precursor's carbon has no sink in the model's main runs, so any that stays shuts the face, and limits the growth by assumption. A lack of deposition by the precursor alone, or a window's upper end, is therefore no sign that it's stable. In the other limit, if its carbon can also become graphite with no barrier, which may be too easy, the precursor alone first goes on depositing at 125 °C in rev-vdW-DF2. Only bare C atoms and chains become graphite, so any other fragments can jam the face, and delay that by over 100 K. Near or below the simulated amounts of O*, DFT's layers rebuild the face or react, so their saturation is unsure, and a real face may go on reacting.", "rev-vdW-DF2": 398.0, "r²SCAN+rVV10": 423.0, "optB88-vdW": 398.0}, {"member": "Mo(N(CH3)2)4", "note": "No temperature can be given in RPBE. The precursor's carbon has no sink in the model's main runs, so any that stays shuts the face, and limits the growth by assumption. A lack of deposition by the precursor alone, or a window's upper end, is therefore no sign that it's stable. In the other limit, if its carbon can also become graphite with no barrier, which may be too easy, the precursor alone first goes on depositing at 525 °C in rev-vdW-DF2. Only bare C atoms and chains become graphite, so any other fragments can jam the face, and delay that by over 100 K.", "rev-vdW-DF2": 798.0, "r²SCAN+rVV10": 848.0, "optB88-vdW": 798.0}, {"member": "Mo(PhEt)2", "note": "No temperature can be given in RPBE. The precursor's carbon has no sink in the model's main runs, so any that stays shuts the face, and limits the growth by assumption. A lack of deposition by the precursor alone, or a window's upper end, is therefore no sign that it's stable. In the other limit, if its carbon can also become graphite with no barrier, which may be too easy, the precursor alone first goes on depositing at 200 °C in rev-vdW-DF2. Only bare C atoms and chains become graphite, so any other fragments can jam the face, and delay that by over 100 K.", "rev-vdW-DF2": 473.0, "r²SCAN+rVV10": 523.0, "optB88-vdW": 473.0}, {"member": "Mo(PhMe)2", "note": "No temperature can be given in RPBE. The precursor's carbon has no sink in the model's main runs, so any that stays shuts the face, and limits the growth by assumption. A lack of deposition by the precursor alone, or a window's upper end, is therefore no sign that it's stable. In the other limit, if its carbon can also become graphite with no barrier, which may be too easy, the precursor alone first goes on depositing at 100 °C in rev-vdW-DF2. Only bare C atoms and chains become graphite, so any other fragments can jam the face, and delay that by over 100 K."}, {"member": "Mo(acac)3", "note": "No temperature can be given in r²SCAN+rVV10 and RPBE. As the precursor lands, a ligand already lets go of much of its hold on the metal, so its binding includes that, and its first barriers aren't those of the whole molecule. Whether a search finds such a form is partly chance, and can make similar precursors' binding differ by over 2 eV. The precursor's carbon has no sink in the model's main runs, so any that stays shuts the face, and limits the growth by assumption. A lack of deposition by the precursor alone, or a window's upper end, is therefore no sign that it's stable. In the other limit, if its carbon can also become graphite with no barrier, which may be too easy, the precursor alone first goes on depositing at 625 °C in rev-vdW-DF2. Only bare C atoms and chains become graphite, so any other fragments can jam the face, and delay that by over 100 K. Near or below the simulated amounts of O*, DFT's layers rebuild the face or react, so their saturation is unsure, and a real face may go on reacting.", "rev-vdW-DF2": 898.0, "optB88-vdW": 898.0}, {"member": "MoCp(CO)2(NO)", "note": "The precursor's carbon has no sink in the model's main runs, so any that stays shuts the face, and limits the growth by assumption. A lack of deposition by the precursor alone, or a window's upper end, is therefore no sign that it's stable. In the other limit, if its carbon can also become graphite with no barrier, which may be too easy, the precursor alone first goes on depositing at 575 °C in rev-vdW-DF2. Only bare C atoms and chains become graphite, so any other fragments can jam the face, and delay that by over 100 K. Near or below the simulated amounts of O*, DFT's layers rebuild the face or react, so their saturation is unsure, and a real face may go on reacting.", "rev-vdW-DF2": 848.0, "r²SCAN+rVV10": 923.0, "optB88-vdW": 823.0, "RPBE": 873.0}, {"member": "MoCp2Cl2", "note": "As the precursor lands, a ligand already lets go of much of its hold on the metal, so its binding includes that, and its first barriers aren't those of the whole molecule. Whether a search finds such a form is partly chance, and can make similar precursors' binding differ by over 2 eV. The precursor's carbon has no sink in the model's main runs, so any that stays shuts the face, and limits the growth by assumption. A lack of deposition by the precursor alone, or a window's upper end, is therefore no sign that it's stable. In the other limit, if its carbon can also become graphite with no barrier, which may be too easy, the precursor alone first goes on depositing at 400 °C in rev-vdW-DF2. Only bare C atoms and chains become graphite, so any other fragments can jam the face, and delay that by over 100 K.", "rev-vdW-DF2": 673.0, "r²SCAN+rVV10": 548.0, "optB88-vdW": 673.0, "RPBE": 698.0}, {"member": "MoH2(EtCp)2", "note": "As the precursor lands, a ligand already lets go of much of its hold on the metal, so its binding includes that, and its first barriers aren't those of the whole molecule. Whether a search finds such a form is partly chance, and can make similar precursors' binding differ by over 2 eV. The precursor's carbon has no sink in the model's main runs, so any that stays shuts the face, and limits the growth by assumption. A lack of deposition by the precursor alone, or a window's upper end, is therefore no sign that it's stable. In the other limit, if its carbon can also become graphite with no barrier, which may be too easy, the precursor alone first goes on depositing at 200 °C in rev-vdW-DF2. Only bare C atoms and chains become graphite, so any other fragments can jam the face, and delay that by over 100 K.", "rev-vdW-DF2": 473.0, "r²SCAN+rVV10": 498.0, "optB88-vdW": 473.0, "RPBE": 423.0}, {"member": "MoH2Cp2", "note": "With shared crowding, 473 K. As the precursor lands, a ligand already lets go of much of its hold on the metal, so its binding includes that, and its first barriers aren't those of the whole molecule. Whether a search finds such a form is partly chance, and can make similar precursors' binding differ by over 2 eV. The precursor's carbon has no sink in the model's main runs, so any that stays shuts the face, and limits the growth by assumption. A lack of deposition by the precursor alone, or a window's upper end, is therefore no sign that it's stable. In the other limit, if its carbon can also become graphite with no barrier, which may be too easy, the precursor alone first goes on depositing at 75 °C in rev-vdW-DF2. Only bare C atoms and chains become graphite, so any other fragments can jam the face, and delay that by over 100 K.", "rev-vdW-DF2": 348.0, "optB88-vdW": 448.0}, {"member": "MoHCp(CO)3", "note": "With shared crowding, 473 K. The precursor's carbon has no sink in the model's main runs, so any that stays shuts the face, and limits the growth by assumption. A lack of deposition by the precursor alone, or a window's upper end, is therefore no sign that it's stable. In the other limit, if its carbon can also become graphite with no barrier, which may be too easy, the precursor alone first goes on depositing at 250 °C in rev-vdW-DF2. Only bare C atoms and chains become graphite, so any other fragments can jam the face, and delay that by over 100 K. Near or below the simulated amounts of O*, DFT's layers rebuild the face or react, so their saturation is unsure, and a real face may go on reacting.", "rev-vdW-DF2": 523.0, "r²SCAN+rVV10": 548.0, "optB88-vdW": 498.0, "RPBE": 423.0}, {"member": "MoO2(acac)2", "note": "No temperature can be given in r²SCAN+rVV10 and RPBE. The precursor's carbon has no sink in the model's main runs, so any that stays shuts the face, and limits the growth by assumption. A lack of deposition by the precursor alone, or a window's upper end, is therefore no sign that it's stable. In the other limit, if its carbon can also become graphite with no barrier, which may be too easy, the precursor alone first goes on depositing at 625 °C in rev-vdW-DF2. Only bare C atoms and chains become graphite, so any other fragments can jam the face, and delay that by over 100 K. Near or below the simulated amounts of O*, DFT's layers rebuild the face or react, so their saturation is unsure, and a real face may go on reacting.", "rev-vdW-DF2": 898.0, "optB88-vdW": 898.0}]}, {"quantity": "the width of the film's window of self-limited growth up to 400 °C, in K (25 for each temperature in it)", "methods_and_checks": ["Our own mean-field simulations of thermal ALD on one face of the film, every 25 °C from 50 to 650 °C, with rate constants from plane-wave DFT: rev-vdW-DF2's structures and vibrations, and each functional's single points. Doses are 10 Pa of the precursor for 2 s and 100 Pa of each co-reactant for 10 s. optB88-vdW is close kin to rev-vdW-DF2, and RPBE has no dispersion, which can give a molecule a false barrier to landing. The model has only the film's own surface and buries free carbon only where a quantity says so, so it can miss the decomposition that ends a real window. It assumes that by-products never return, so that an uphill cycle can run, that a dose of Si or B limits itself, and that just one layer of a compound film can react in a cycle, and mixes freely. It also assumes that H and a co-reactant's own species don't crowd the precursor's, though in DFT's layers they do. Many windows rest on that, so a note gives rev-vdW-DF2's value with shared crowding where it differs. Each cycle has its own list of steps, whose choice can change a carbon-bearing precursor's growth hundreds of times, and decide whether there is any. A full layer can jam, since a step's products need their whole size in it, which can give a false lack of growth. Growth can be very sensitive to those sizes: making one residue 7% smaller cut one cycle's a hundredfold, and giving fragments that differ only in H their own sizes, in place of one, moved some onsets by over 200 K, in several functionals alike. Growth counts as the film's where it's near its composition, the precursor doesn't go on depositing with its residues, and no one foreign solid stays favoured, with over one atom a nm² of its foreign elements on the face, through all the doses (in unlimited growth, the precursor's) of the last cycle, or of most of the last ones where they swing. One usually is after some dose, so a real film may be impure. Growth doesn't count as self-limited where a longer dose of the precursor, or of a co-reactant with Al or Zn, was found to raise the deposit steeply, to several layers. All four functionals put every checked deposition from a halide, a carbonyl or RuO4 too far uphill, by about half of its enthalpy's mean size, so a lack of growth, or etching, may be false even where they agree. This model missed our pass mark against published processes (70% of each outcome right, and temperatures within 50 K, better than guessing their median and 75% in order). So did an earlier version, whose cases guided its changes. It ran at its own doses, on flat faces, and is fitted to no case, but wasn't built blind to any. Growth counted, self-limited or not, at any temperature that the paper tried, unless one foreign solid stayed favoured. The figures are rev-vdW-DF2's. Its new cases are too few for a pass. Of 6 processes that grew the metal, it grew it in 3, but all of those are just old cases with one more dose. In 6 that grew an oxide or a nitride, it grew no metal, but nothing else either. For 7 precursors, its temperatures of decomposition were a mean 219 K from the published ones (42% of the absolute temperature; +162 K with its sign), or 120 K (23%; +40 K) if their carbon can become graphite, against 85 K for guessing their median. Many of the published ones are only upper bounds, and one is disputed. On the old cases, which are no test of the changes, it grew the metal in 19 of the 24 that did (RPBE in 4, and rev-vdW-DF2 in 2 if every adsorbate crowds every other), and wrongly in 3 of the 11 that didn't. It was off by 78 K (16%; +58 K) in 18 lowest reported temperatures of growth, against 47 K for guessing, and by 267 K (50%; +255 K) in 8 of decomposition, or 126 K (24%; +37 K) with graphite, against 86 K. Temperatures outside 50 to 650 °C count as those ends, and without graphite 9 of the 15 precursors didn't decompose below 650 °C. Most of the processes that grew the metal burn the ligands of Ru, Rh or Ir, and none confirms the model's growth from a chloride, or of a silicide or an aluminide. The model also missed our pass mark on published processes for Co, Cu, Ni, Pt, W and four nitrides, with no silicide or aluminide among them. They were listed beforehand, but the model was then changed after runs on closely related cycles, and a few weren't calculated. In rev-vdW-DF2 it grew the metal in 13 of 15 that did (7 if every adsorbate crowds every other, and 4 in RPBE), though two of those were only a Cu precursor's own decomposition. The count stayed at 13 until more of nitrogen's steps were added, which made it 14, but that came after these results had been seen, so the gain is no test. It grew the metal in just 2 of 12 more that had been set aside as poorer tests. It grew a conducting nitride in 2 of 10 that did, and only from 450 °C. Of 28 that gave an oxide, another nitride or nothing, it wrongly grew the conductor in 11 (4 with that crowding), and nothing in 14. With O₂ or O₃ as the only co-reactant, all 12 processes of Co, Cu, Ni and W really gave oxides, but it gave the metal in 7. It was off by a mean 122 K (23% of the absolute temperature; +89 K with its sign) in 11 lowest reported temperatures of growth, most of all on the nitrides, against 79 K for guessing their median. In 11 temperatures of decomposition, many only bounds and none on Cu or Ni, it was off by 264 K (51%; +264 K), or 135 K (26%; +84 K) with graphite, against 66 K. Those figures count as 650 °C the 2 that didn't grow below that, and the 7 that didn't decompose (1 with graphite)."], "members": [{"member": "Mo((CH3)3CN)2(N(CH3)2)2", "note": "The precursor's carbon has no sink in the model's main runs, so any that stays shuts the face, and limits the growth by assumption. A lack of deposition by the precursor alone, or a window's upper end, is therefore no sign that it's stable. In the other limit, if its carbon can also become graphite with no barrier, which may be too easy, the precursor alone first goes on depositing at 550 °C in rev-vdW-DF2. Only bare C atoms and chains become graphite, so any other fragments can jam the face, and delay that by over 100 K. Near or below the simulated amounts of O*, DFT's layers rebuild the face or react, so their saturation is unsure, and a real face may go on reacting.", "rev-vdW-DF2": 0.0, "r²SCAN+rVV10": 0.0, "optB88-vdW": 0.0, "RPBE": 0.0}, {"member": "Mo((CH3)3CN)2Cl2", "note": "The precursor's carbon has no sink in the model's main runs, so any that stays shuts the face, and limits the growth by assumption. A lack of deposition by the precursor alone, or a window's upper end, is therefore no sign that it's stable. In the other limit, if its carbon can also become graphite with no barrier, which may be too easy, the precursor alone first goes on depositing at 625 °C in rev-vdW-DF2. Only bare C atoms and chains become graphite, so any other fragments can jam the face, and delay that by over 100 K. Near or below the simulated amounts of O*, DFT's layers rebuild the face or react, so their saturation is unsure, and a real face may go on reacting.", "rev-vdW-DF2": 0.0, "r²SCAN+rVV10": 0.0, "optB88-vdW": 0.0, "RPBE": 0.0}, {"member": "Mo(C6H6)(CO)3", "note": "With shared crowding, 0 K. The precursor's own deposition leaves 0 K of rev-vdW-DF2's window if its carbon can also become graphite with no barrier. At 350 °C rev-vdW-DF2 favours solid C after Mo(C6H6)(CO)3, by 0.48 eV an atom; and MoO2 after HCOOH, by 0.63 eV an atom. The model keeps such atoms on top, for another dose to remove, so a real film may be less pure, or that solid. The precursor's carbon has no sink in the model's main runs, so any that stays shuts the face, and limits the growth by assumption. A lack of deposition by the precursor alone, or a window's upper end, is therefore no sign that it's stable. In the other limit, if its carbon can also become graphite with no barrier, which may be too easy, the precursor alone first goes on depositing at 225 °C in rev-vdW-DF2. Only bare C atoms and chains become graphite, so any other fragments can jam the face, and delay that by over 100 K. Growth counts as self-limited at 425 to 500 °C in rev-vdW-DF2; 175, 225 to 275 and 650 °C in RPBE, though it's unlimited at a lower temperature. Only thresholds tell the two apart, so it may still rise in step with the dose. Growth counts as self-limited at 450 to 525 °C in r²SCAN+rVV10, but may not be saturated, since at up to 100 K less the deposit rises steeply with a longer dose. At 200 °C in rev-vdW-DF2; 225 °C in r²SCAN+rVV10; 175 °C in optB88-vdW the cycles don't settle, but swing, and their mean is given. Such swings need the model's uniform layer, and may not be real. Near or below the simulated amounts of O*, DFT's layers rebuild the face or react, so their saturation is unsure, and a real face may go on reacting.", "rev-vdW-DF2": 25.0, "r²SCAN+rVV10": 0.0, "optB88-vdW": 0.0, "RPBE": 0.0}, {"member": "Mo(C6H6)2", "note": "The precursor's carbon has no sink in the model's main runs, so any that stays shuts the face, and limits the growth by assumption. A lack of deposition by the precursor alone, or a window's upper end, is therefore no sign that it's stable. In the other limit, if its carbon can also become graphite with no barrier, which may be too easy, the precursor alone first goes on depositing at 150 °C in rev-vdW-DF2. Only bare C atoms and chains become graphite, so any other fragments can jam the face, and delay that by over 100 K. Growth counts as self-limited at 175 to 225 and 425 to 650 °C in rev-vdW-DF2; 475 to 650 °C in r²SCAN+rVV10; 125 to 650 °C in RPBE, though it's unlimited at a lower temperature. Only thresholds tell the two apart, so it may still rise in step with the dose. Near or below the simulated amounts of O*, DFT's layers rebuild the face or react, so their saturation is unsure, and a real face may go on reacting.", "rev-vdW-DF2": 0.0, "r²SCAN+rVV10": 0.0, "optB88-vdW": 0.0, "RPBE": 0.0}, {"member": "Mo(CH2CHCH2)4", "note": "With shared crowding, 0 K. The precursor's own deposition leaves 0 K of rev-vdW-DF2's window if its carbon can also become graphite with no barrier. At 400 °C rev-vdW-DF2 favours solid C after Mo(CH2CHCH2)4, by 0.47 eV an atom; and MoO2 after HCOOH, by 0.63 eV an atom. The model keeps such atoms on top, for another dose to remove, so a real film may be less pure, or that solid. As the precursor lands, a ligand already lets go of much of its hold on the metal, so its binding includes that, and its first barriers aren't those of the whole molecule. Whether a search finds such a form is partly chance, and can make similar precursors' binding differ by over 2 eV. The precursor's carbon has no sink in the model's main runs, so any that stays shuts the face, and limits the growth by assumption. A lack of deposition by the precursor alone, or a window's upper end, is therefore no sign that it's stable. In the other limit, if its carbon can also become graphite with no barrier, which may be too easy, the precursor alone first goes on depositing at 225 °C in rev-vdW-DF2. Only bare C atoms and chains become graphite, so any other fragments can jam the face, and delay that by over 100 K. At 375 °C in rev-vdW-DF2; 400 °C in optB88-vdW, where no growth is given, Mo starts to deposit within 200 more cycles, though perhaps not as the pure film. A functional was run so long at one temperature at most, so growth may start late at others too. Near or below the simulated amounts of O*, DFT's layers rebuild the face or react, so their saturation is unsure, and a real face may go on reacting.", "rev-vdW-DF2": 25.0, "r²SCAN+rVV10": 25.0, "optB88-vdW": 0.0, "RPBE": 50.0}, {"member": "Mo(CH2CHCH2)Cp(CO)2", "note": "As the precursor lands, a ligand already lets go of much of its hold on the metal, so its binding includes that, and its first barriers aren't those of the whole molecule. Whether a search finds such a form is partly chance, and can make similar precursors' binding differ by over 2 eV. The precursor's carbon has no sink in the model's main runs, so any that stays shuts the face, and limits the growth by assumption. A lack of deposition by the precursor alone, or a window's upper end, is therefore no sign that it's stable. In the other limit, if its carbon can also become graphite with no barrier, which may be too easy, the precursor alone first goes on depositing at 525 °C in rev-vdW-DF2. Only bare C atoms and chains become graphite, so any other fragments can jam the face, and delay that by over 100 K. At 375 °C in r²SCAN+rVV10, where no growth is given, Mo starts to deposit within 200 more cycles, though perhaps not as the pure film. A functional was run so long at one temperature at most, so growth may start late at others too. Near or below the simulated amounts of O*, DFT's layers rebuild the face or react, so their saturation is unsure, and a real face may go on reacting.", "rev-vdW-DF2": 0.0, "r²SCAN+rVV10": 0.0, "optB88-vdW": 0.0, "RPBE": 50.0}, {"member": "Mo(CH2CHCHCH2)3", "note": "With shared crowding, 0 K. The precursor's own deposition leaves 0 K of rev-vdW-DF2's window if its carbon can also become graphite with no barrier. At 400 °C rev-vdW-DF2 favours solid C after Mo(CH2CHCHCH2)3, by 0.57 eV an atom; and MoO2 after HCOOH, by 0.63 eV an atom. The model keeps such atoms on top, for another dose to remove, so a real film may be less pure, or that solid. As the precursor lands, a ligand already lets go of much of its hold on the metal, so its binding includes that, and its first barriers aren't those of the whole molecule. Whether a search finds such a form is partly chance, and can make similar precursors' binding differ by over 2 eV. The precursor's carbon has no sink in the model's main runs, so any that stays shuts the face, and limits the growth by assumption. A lack of deposition by the precursor alone, or a window's upper end, is therefore no sign that it's stable. In the other limit, if its carbon can also become graphite with no barrier, which may be too easy, the precursor alone first goes on depositing at 125 °C in rev-vdW-DF2. Only bare C atoms and chains become graphite, so any other fragments can jam the face, and delay that by over 100 K. At 375 °C in rev-vdW-DF2; 325 °C in r²SCAN+rVV10; 400 °C in optB88-vdW, where no growth is given, Mo starts to deposit within 200 more cycles, though perhaps not as the pure film. A functional was run so long at one temperature at most, so growth may start late at others too. Near or below the simulated amounts of O*, DFT's layers rebuild the face or react, so their saturation is unsure, and a real face may go on reacting.", "rev-vdW-DF2": 25.0, "r²SCAN+rVV10": 25.0, "optB88-vdW": 0.0, "RPBE": 25.0}, {"member": "Mo(CO)6", "note": "The precursor's carbon has no sink in the model's main runs, so any that stays shuts the face, and limits the growth by assumption. A lack of deposition by the precursor alone, or a window's upper end, is therefore no sign that it's stable. In the other limit, if its carbon can also become graphite with no barrier, which may be too easy, the precursor alone first goes on depositing at 125 °C in rev-vdW-DF2. Only bare C atoms and chains become graphite, so any other fragments can jam the face, and delay that by over 100 K. Near or below the simulated amounts of O*, DFT's layers rebuild the face or react, so their saturation is unsure, and a real face may go on reacting.", "rev-vdW-DF2": 0.0, "r²SCAN+rVV10": 0.0, "optB88-vdW": 0.0, "RPBE": 0.0}, {"member": "Mo(N(CH3)2)4", "note": "The precursor's carbon has no sink in the model's main runs, so any that stays shuts the face, and limits the growth by assumption. A lack of deposition by the precursor alone, or a window's upper end, is therefore no sign that it's stable. In the other limit, if its carbon can also become graphite with no barrier, which may be too easy, the precursor alone first goes on depositing at 525 °C in rev-vdW-DF2. Only bare C atoms and chains become graphite, so any other fragments can jam the face, and delay that by over 100 K. Near or below the simulated amounts of O*, DFT's layers rebuild the face or react, so their saturation is unsure, and a real face may go on reacting.", "rev-vdW-DF2": 0.0, "r²SCAN+rVV10": 0.0, "optB88-vdW": 0.0, "RPBE": 0.0}, {"member": "Mo(PF3)6", "note": "Near or below the simulated amounts of O*, DFT's layers rebuild the face or react, so their saturation is unsure, and a real face may go on reacting.", "rev-vdW-DF2": 0.0, "r²SCAN+rVV10": 0.0, "optB88-vdW": 0.0, "RPBE": 0.0}, {"member": "Mo(PhEt)2", "note": "With shared crowding, 0 K. The precursor's own deposition leaves 0 K of rev-vdW-DF2's window if its carbon can also become graphite with no barrier. At 400 °C rev-vdW-DF2 favours solid C after Mo(PhEt)2, by 0.50 eV an atom; and MoO2 after HCOOH, by 0.63 eV an atom. The model keeps such atoms on top, for another dose to remove, so a real film may be less pure, or that solid. The precursor's carbon has no sink in the model's main runs, so any that stays shuts the face, and limits the growth by assumption. A lack of deposition by the precursor alone, or a window's upper end, is therefore no sign that it's stable. In the other limit, if its carbon can also become graphite with no barrier, which may be too easy, the precursor alone first goes on depositing at 200 °C in rev-vdW-DF2. Only bare C atoms and chains become graphite, so any other fragments can jam the face, and delay that by over 100 K. At 375 °C in rev-vdW-DF2; 400 °C in optB88-vdW, where no growth is given, Mo starts to deposit within 200 more cycles, though perhaps not as the pure film. A functional was run so long at one temperature at most, so growth may start late at others too. Near or below the simulated amounts of O*, DFT's layers rebuild the face or react, so their saturation is unsure, and a real face may go on reacting.", "rev-vdW-DF2": 25.0, "r²SCAN+rVV10": 25.0, "optB88-vdW": 0.0, "RPBE": 0.0}, {"member": "Mo(PhMe)2", "note": "With shared crowding, 0 K. The precursor's own deposition leaves 0 K of rev-vdW-DF2's window if its carbon can also become graphite with no barrier. At 400 °C rev-vdW-DF2 favours solid C after Mo(PhMe)2, by 0.43 eV an atom; and MoO2 after HCOOH, by 0.63 eV an atom. The model keeps such atoms on top, for another dose to remove, so a real film may be less pure, or that solid. The precursor's carbon has no sink in the model's main runs, so any that stays shuts the face, and limits the growth by assumption. A lack of deposition by the precursor alone, or a window's upper end, is therefore no sign that it's stable. In the other limit, if its carbon can also become graphite with no barrier, which may be too easy, the precursor alone first goes on depositing at 100 °C in rev-vdW-DF2. Only bare C atoms and chains become graphite, so any other fragments can jam the face, and delay that by over 100 K. At 375 °C in rev-vdW-DF2; 350 °C in r²SCAN+rVV10; 400 °C in optB88-vdW, where no growth is given, Mo starts to deposit within 200 more cycles, though perhaps not as the pure film. A functional was run so long at one temperature at most, so growth may start late at others too. Near or below the simulated amounts of O*, DFT's layers rebuild the face or react, so their saturation is unsure, and a real face may go on reacting.", "rev-vdW-DF2": 25.0, "r²SCAN+rVV10": 25.0, "optB88-vdW": 0.0, "RPBE": 0.0}, {"member": "Mo(acac)3", "note": "With shared crowding, 0 K. At 400 °C rev-vdW-DF2 favours solid MoC after Mo(acac)3, by 0.38 eV an atom; and MoO2 after HCOOH, by 0.63 eV an atom. The model keeps such atoms on top, for another dose to remove, so a real film may be less pure, or that solid. As the precursor lands, a ligand already lets go of much of its hold on the metal, so its binding includes that, and its first barriers aren't those of the whole molecule. Whether a search finds such a form is partly chance, and can make similar precursors' binding differ by over 2 eV. The precursor's carbon has no sink in the model's main runs, so any that stays shuts the face, and limits the growth by assumption. A lack of deposition by the precursor alone, or a window's upper end, is therefore no sign that it's stable. In the other limit, if its carbon can also become graphite with no barrier, which may be too easy, the precursor alone first goes on depositing at 625 °C in rev-vdW-DF2. Only bare C atoms and chains become graphite, so any other fragments can jam the face, and delay that by over 100 K. Near or below the simulated amounts of O*, DFT's layers rebuild the face or react, so their saturation is unsure, and a real face may go on reacting.", "rev-vdW-DF2": 25.0, "r²SCAN+rVV10": 0.0, "optB88-vdW": 25.0, "RPBE": 75.0}, {"member": "MoBr4", "note": "Up to 400 °C the film is etched as MoOBr3 in only some functionals (300 °C in RPBE), so that may be their error. Up to 400 °C the film is etched as MoO2Br2 in only some functionals (325 to 400 °C in RPBE), so that may be their error.", "rev-vdW-DF2": 0.0, "r²SCAN+rVV10": 0.0, "optB88-vdW": 0.0, "RPBE": 0.0}, {"member": "MoCl4", "note": "At 325 to 375 °C in RPBE the cycles don't settle, but swing, and their mean is given. Such swings need the model's uniform layer, and may not be real. Up to 400 °C the film is etched as MoO2Cl2 in only some functionals (350 to 400 °C in RPBE), so that may be their error.", "rev-vdW-DF2": 0.0, "r²SCAN+rVV10": 0.0, "optB88-vdW": 0.0, "RPBE": 0.0}, {"member": "MoCl5", "note": "MoCl4 leaves as fast as its vapour pressure in the model allows at 50 °C in optB88-vdW. That rate is an upper bound, and the pressure can be several powers of ten off, so any etching, onset or end of growth there is unsure. Up to 400 °C the film is etched as MoCl4 in only some functionals (375 °C in RPBE), so that may be their error. Up to 400 °C the film is etched as MoO2Cl2 in only some functionals (400 °C in RPBE), so that may be their error.", "rev-vdW-DF2": 0.0, "r²SCAN+rVV10": 0.0, "optB88-vdW": 0.0, "RPBE": 0.0}, {"member": "MoCp(CO)2(NO)", "note": "The precursor's carbon has no sink in the model's main runs, so any that stays shuts the face, and limits the growth by assumption. A lack of deposition by the precursor alone, or a window's upper end, is therefore no sign that it's stable. In the other limit, if its carbon can also become graphite with no barrier, which may be too easy, the precursor alone first goes on depositing at 575 °C in rev-vdW-DF2. Only bare C atoms and chains become graphite, so any other fragments can jam the face, and delay that by over 100 K. Near or below the simulated amounts of O*, DFT's layers rebuild the face or react, so their saturation is unsure, and a real face may go on reacting.", "rev-vdW-DF2": 0.0, "r²SCAN+rVV10": 0.0, "optB88-vdW": 0.0, "RPBE": 0.0}, {"member": "MoCp2Cl2", "note": "As the precursor lands, a ligand already lets go of much of its hold on the metal, so its binding includes that, and its first barriers aren't those of the whole molecule. Whether a search finds such a form is partly chance, and can make similar precursors' binding differ by over 2 eV. The precursor's carbon has no sink in the model's main runs, so any that stays shuts the face, and limits the growth by assumption. A lack of deposition by the precursor alone, or a window's upper end, is therefore no sign that it's stable. In the other limit, if its carbon can also become graphite with no barrier, which may be too easy, the precursor alone first goes on depositing at 400 °C in rev-vdW-DF2. Only bare C atoms and chains become graphite, so any other fragments can jam the face, and delay that by over 100 K. Near or below the simulated amounts of O*, DFT's layers rebuild the face or react, so their saturation is unsure, and a real face may go on reacting.", "rev-vdW-DF2": 0.0, "r²SCAN+rVV10": 0.0, "optB88-vdW": 0.0, "RPBE": 0.0}, {"member": "MoF5", "note": "With shared crowding, 0 K. MoF4 leaves as fast as its vapour pressure in the model allows at 100 °C in rev-vdW-DF2; 175 to 225 °C in r²SCAN+rVV10; 150 to 175 °C in optB88-vdW. That rate is an upper bound, and the pressure can be several powers of ten off, so any etching, onset or end of growth there is unsure. Near or below the simulated amounts of O*, DFT's layers rebuild the face or react, so their saturation is unsure, and a real face may go on reacting.", "rev-vdW-DF2": 75.0, "r²SCAN+rVV10": 100.0, "optB88-vdW": 75.0, "RPBE": 0.0}, {"member": "MoF6", "note": "Near or below the simulated amounts of O*, DFT's layers rebuild the face or react, so their saturation is unsure, and a real face may go on reacting.", "rev-vdW-DF2": 0.0, "r²SCAN+rVV10": 0.0, "optB88-vdW": 0.0, "RPBE": 0.0}, {"member": "MoH2(EtCp)2", "note": "As the precursor lands, a ligand already lets go of much of its hold on the metal, so its binding includes that, and its first barriers aren't those of the whole molecule. Whether a search finds such a form is partly chance, and can make similar precursors' binding differ by over 2 eV. The precursor's carbon has no sink in the model's main runs, so any that stays shuts the face, and limits the growth by assumption. A lack of deposition by the precursor alone, or a window's upper end, is therefore no sign that it's stable. In the other limit, if its carbon can also become graphite with no barrier, which may be too easy, the precursor alone first goes on depositing at 200 °C in rev-vdW-DF2. Only bare C atoms and chains become graphite, so any other fragments can jam the face, and delay that by over 100 K. At 400 °C in rev-vdW-DF2; 400 °C in optB88-vdW; 175 °C in RPBE, where no growth is given, Mo starts to deposit within 200 more cycles, though perhaps not as the pure film. A functional was run so long at one temperature at most, so growth may start late at others too. At 250 to 375 °C in RPBE the cycles don't settle, but swing, and their mean is given. Such swings need the model's uniform layer, and may not be real. Near or below the simulated amounts of O*, DFT's layers rebuild the face or react, so their saturation is unsure, and a real face may go on reacting.", "rev-vdW-DF2": 0.0, "r²SCAN+rVV10": 0.0, "optB88-vdW": 0.0, "RPBE": 0.0}, {"member": "MoH2Cp2", "note": "As the precursor lands, a ligand already lets go of much of its hold on the metal, so its binding includes that, and its first barriers aren't those of the whole molecule. Whether a search finds such a form is partly chance, and can make similar precursors' binding differ by over 2 eV. The precursor's carbon has no sink in the model's main runs, so any that stays shuts the face, and limits the growth by assumption. A lack of deposition by the precursor alone, or a window's upper end, is therefore no sign that it's stable. In the other limit, if its carbon can also become graphite with no barrier, which may be too easy, the precursor alone first goes on depositing at 75 °C in rev-vdW-DF2. Only bare C atoms and chains become graphite, so any other fragments can jam the face, and delay that by over 100 K.", "rev-vdW-DF2": 0.0, "r²SCAN+rVV10": 0.0, "optB88-vdW": 0.0, "RPBE": 25.0}, {"member": "MoHCp(CO)3", "note": "The precursor's carbon has no sink in the model's main runs, so any that stays shuts the face, and limits the growth by assumption. A lack of deposition by the precursor alone, or a window's upper end, is therefore no sign that it's stable. In the other limit, if its carbon can also become graphite with no barrier, which may be too easy, the precursor alone first goes on depositing at 250 °C in rev-vdW-DF2. Only bare C atoms and chains become graphite, so any other fragments can jam the face, and delay that by over 100 K. At 350 and 525 °C in r²SCAN+rVV10 the cycles don't settle, but swing, and their mean is given. Such swings need the model's uniform layer, and may not be real. Near or below the simulated amounts of O*, DFT's layers rebuild the face or react, so their saturation is unsure, and a real face may go on reacting.", "rev-vdW-DF2": 0.0, "r²SCAN+rVV10": 0.0, "optB88-vdW": 0.0, "RPBE": 0.0}, {"member": "MoI4", "note": "MoI3 leaves as fast as its vapour pressure in the model allows at 400 to 425 °C in rev-vdW-DF2; 425 to 525 °C in r²SCAN+rVV10; 425 to 450 °C in optB88-vdW. That rate is an upper bound, and the pressure can be several powers of ten off, so any etching, onset or end of growth there is unsure. In rev-vdW-DF2 MoI4's dose is over 10,000 times its vapour pressure at 50 to 75 °C, so it would probably just condense there. The model doesn't let it, so any growth there may be false. Near or below the simulated amounts of O*, DFT's layers rebuild the face or react, so their saturation is unsure, and a real face may go on reacting.", "rev-vdW-DF2": 0.0, "r²SCAN+rVV10": 0.0, "optB88-vdW": 0.0, "RPBE": 0.0}, {"member": "MoO2(acac)2", "note": "The precursor's carbon has no sink in the model's main runs, so any that stays shuts the face, and limits the growth by assumption. A lack of deposition by the precursor alone, or a window's upper end, is therefore no sign that it's stable. In the other limit, if its carbon can also become graphite with no barrier, which may be too easy, the precursor alone first goes on depositing at 625 °C in rev-vdW-DF2. Only bare C atoms and chains become graphite, so any other fragments can jam the face, and delay that by over 100 K. Near or below the simulated amounts of O*, DFT's layers rebuild the face or react, so their saturation is unsure, and a real face may go on reacting.", "rev-vdW-DF2": 0.0, "r²SCAN+rVV10": 0.0, "optB88-vdW": 0.0, "RPBE": 0.0}, {"member": "MoO2Br2", "note": "At 100 °C in rev-vdW-DF2 the cycles don't settle, but swing, and their mean is given. Such swings need the model's uniform layer, and may not be real. Near or below the simulated amounts of C* and O*, DFT's layers rebuild the face or react, so their saturation is unsure, and a real face may go on reacting.", "rev-vdW-DF2": 0.0, "r²SCAN+rVV10": 0.0, "optB88-vdW": 0.0, "RPBE": 0.0}, {"member": "MoO2Cl2", "note": "With shared crowding, 0 K. At 50 °C rev-vdW-DF2 favours solid MoCl2 after MoO2Cl2, by 0.09 eV an atom; and C after HCOOH, by 0.62 eV an atom. The model keeps such atoms on top, for another dose to remove, so a real film may be less pure, or that solid. Near or below the simulated amounts of O*, DFT's layers rebuild the face or react, so their saturation is unsure, and a real face may go on reacting.", "rev-vdW-DF2": 25.0, "r²SCAN+rVV10": 25.0, "optB88-vdW": 25.0, "RPBE": 0.0}, {"member": "MoO2F2", "note": "At 125 °C in r²SCAN+rVV10 the cycles don't settle, but swing, and their mean is given. Such swings need the model's uniform layer, and may not be real. Near or below the simulated amounts of O*, DFT's layers rebuild the face or react, so their saturation is unsure, and a real face may go on reacting.", "rev-vdW-DF2": 0.0, "r²SCAN+rVV10": 0.0, "optB88-vdW": 0.0, "RPBE": 0.0}, {"member": "MoO2I2", "note": "In rev-vdW-DF2 MoO2I2's dose is over 10,000 times its vapour pressure at 50 to 75 °C, so it would probably just condense there. The model doesn't let it, so any growth there may be false. Near or below the simulated amounts of O*, DFT's layers rebuild the face or react, so their saturation is unsure, and a real face may go on reacting.", "rev-vdW-DF2": 0.0, "r²SCAN+rVV10": 0.0, "optB88-vdW": 0.0, "RPBE": 0.0}, {"member": "MoOCl3", "note": "MoCl3 or MoCl4 or MoOCl2 leaves as fast as its vapour pressure in the model allows at 50 to 150 and 350 to 375 °C in optB88-vdW. That rate is an upper bound, and the pressure can be several powers of ten off, so any etching, onset or end of growth there is unsure. Near or below the simulated amounts of C* and O*, DFT's layers rebuild the face or react, so their saturation is unsure, and a real face may go on reacting.", "rev-vdW-DF2": 0.0, "r²SCAN+rVV10": 25.0, "optB88-vdW": 0.0, "RPBE": 0.0}, {"member": "MoOCl4", "note": "Near or below the simulated amounts of O*, DFT's layers rebuild the face or react, so their saturation is unsure, and a real face may go on reacting.", "rev-vdW-DF2": 0.0, "r²SCAN+rVV10": 0.0, "optB88-vdW": 0.0, "RPBE": 0.0}, {"member": "MoOF4", "note": "Near or below the simulated amounts of C* and O*, DFT's layers rebuild the face or react, so their saturation is unsure, and a real face may go on reacting.", "rev-vdW-DF2": 0.0, "r²SCAN+rVV10": 0.0, "optB88-vdW": 25.0, "RPBE": 0.0}], "agreement": {"margin": 25.0, "all methods but RPBE": {"on_each_member's_sign": {"agree": 1, "disagree": 0, "too_close_to_tell": 31}, "on_each_pair's_order": {"agree": 31, "disagree": 0, "too_close_to_tell": 465}}, "all methods": {"on_each_member's_sign": {"agree": 0, "disagree": 0, "too_close_to_tell": 32}, "on_each_pair's_order": {"agree": 0, "disagree": 3, "too_close_to_tell": 493}}, "r²SCAN+rVV10 against rev-vdW-DF2": {"on_each_member's_sign": {"agree": 1, "disagree": 0, "too_close_to_tell": 31}, "on_each_pair's_order": {"agree": 31, "disagree": 0, "too_close_to_tell": 465}, "mean_difference": 0.0, "mean_absolute_difference_as_percent_of_the_mean_size": null, "mean_absolute_difference_in_changes_between_members_as_percent_of_their_mean_size": null}, "optB88-vdW against rev-vdW-DF2": {"on_each_member's_sign": {"agree": 1, "disagree": 0, "too_close_to_tell": 31}, "on_each_pair's_order": {"agree": 31, "disagree": 0, "too_close_to_tell": 465}, "mean_difference": -3.12, "mean_absolute_difference_as_percent_of_the_mean_size": null, "mean_absolute_difference_in_changes_between_members_as_percent_of_their_mean_size": null}, "RPBE against rev-vdW-DF2": {"on_each_member's_sign": {"agree": 0, "disagree": 0, "too_close_to_tell": 32}, "on_each_pair's_order": {"agree": 0, "disagree": 3, "too_close_to_tell": 493}, "mean_difference": -0.781, "mean_absolute_difference_as_percent_of_the_mean_size": null, "mean_absolute_difference_in_changes_between_members_as_percent_of_their_mean_size": null}}}]}